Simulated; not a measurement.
{"series": "Thermal ALD on Mo(110) with N2H4", "what_changes": "the metal's precursor", "about": "These values are gathered from the members' own records, and the series may have further members that aren't given here. A pair of members is compared in the methods that have both. The methods disagree on it if two put it in opposite orders, each by more than any stated margin, and it's otherwise too close to tell if one is within that margin. Signs are counted likewise. A percentage is null where the mean size is within the margin. Agreement between methods doesn't show that they're right.", "quantities": [{"quantity": "the lowest temperature at which the film grows, limited or not, in K", "methods_and_checks": ["Our own mean-field simulations of thermal ALD on one face of the film, every 25 °C from 50 to 650 °C, with rate constants from plane-wave DFT: rev-vdW-DF2's structures and vibrations, and each functional's single points. Doses are 10 Pa of the precursor for 2 s and 100 Pa of each co-reactant for 10 s. optB88-vdW is close kin to rev-vdW-DF2, and RPBE has no dispersion, which can give a molecule a false barrier to landing. The model has only the film's own surface and buries free carbon only where a quantity says so, so it can miss the decomposition that ends a real window. It assumes that by-products never return, so that an uphill cycle can run, that a dose of Si or B limits itself, and that just one layer of a compound film can react in a cycle, and mixes freely. It also assumes that H and a co-reactant's own species don't crowd the precursor's, though in DFT's layers they do. Many windows rest on that, so a note gives rev-vdW-DF2's value with shared crowding where it differs. Each cycle has its own list of steps, whose choice can change a carbon-bearing precursor's growth hundreds of times, and decide whether there is any. A full layer can jam, since a step's products need their whole size in it, which can give a false lack of growth. Growth can be very sensitive to those sizes: making one residue 7% smaller cut one cycle's a hundredfold, and giving fragments that differ only in H their own sizes, in place of one, moved some onsets by over 200 K, in several functionals alike. Growth counts as the film's where it's near its composition, the precursor doesn't go on depositing with its residues, and no one foreign solid stays favoured, with over one atom a nm² of its foreign elements on the face, through all the doses (in unlimited growth, the precursor's) of the last cycle, or of most of the last ones where they swing. One usually is after some dose, so a real film may be impure. Growth doesn't count as self-limited where a longer dose of the precursor, or of a co-reactant with Al or Zn, was found to raise the deposit steeply, to several layers. All four functionals put every checked deposition from a halide, a carbonyl or RuO4 too far uphill, by about half of its enthalpy's mean size, so a lack of growth, or etching, may be false even where they agree. This model missed our pass mark against published processes (70% of each outcome right, and temperatures within 50 K, better than guessing their median and 75% in order). So did an earlier version, whose cases guided its changes. It ran at its own doses, on flat faces, and is fitted to no case, but wasn't built blind to any. Growth counted, self-limited or not, at any temperature that the paper tried, unless one foreign solid stayed favoured. The figures are rev-vdW-DF2's. Its new cases are too few for a pass. Of 6 processes that grew the metal, it grew it in 3, but all of those are just old cases with one more dose. In 6 that grew an oxide or a nitride, it grew no metal, but nothing else either. For 7 precursors, its temperatures of decomposition were a mean 219 K from the published ones (42% of the absolute temperature; +162 K with its sign), or 120 K (23%; +40 K) if their carbon can become graphite, against 85 K for guessing their median. Many of the published ones are only upper bounds, and one is disputed. On the old cases, which are no test of the changes, it grew the metal in 19 of the 24 that did (RPBE in 4, and rev-vdW-DF2 in 2 if every adsorbate crowds every other), and wrongly in 3 of the 11 that didn't. It was off by 78 K (16%; +58 K) in 18 lowest reported temperatures of growth, against 47 K for guessing, and by 267 K (50%; +255 K) in 8 of decomposition, or 126 K (24%; +37 K) with graphite, against 86 K. Temperatures outside 50 to 650 °C count as those ends, and without graphite 9 of the 15 precursors didn't decompose below 650 °C. Most of the processes that grew the metal burn the ligands of Ru, Rh or Ir, and none confirms the model's growth from a chloride, or of a silicide or an aluminide. The model also missed our pass mark on published processes for Co, Cu, Ni, Pt, W and four nitrides, with no silicide or aluminide among them. They were listed beforehand, but the model was then changed after runs on closely related cycles, and a few weren't calculated. In rev-vdW-DF2 it grew the metal in 13 of 15 that did (7 if every adsorbate crowds every other, and 4 in RPBE), though two of those were only a Cu precursor's own decomposition. The count stayed at 13 until more of nitrogen's steps were added, which made it 14, but that came after these results had been seen, so the gain is no test. It grew the metal in just 2 of 12 more that had been set aside as poorer tests. It grew a conducting nitride in 2 of 10 that did, and only from 450 °C. Of 28 that gave an oxide, another nitride or nothing, it wrongly grew the conductor in 11 (4 with that crowding), and nothing in 14. With O₂ or O₃ as the only co-reactant, all 12 processes of Co, Cu, Ni and W really gave oxides, but it gave the metal in 7. It was off by a mean 122 K (23% of the absolute temperature; +89 K with its sign) in 11 lowest reported temperatures of growth, most of all on the nitrides, against 79 K for guessing their median. In 11 temperatures of decomposition, many only bounds and none on Cu or Ni, it was off by 264 K (51%; +264 K), or 135 K (26%; +84 K) with graphite, against 66 K. Those figures count as 650 °C the 2 that didn't grow below that, and the 7 that didn't decompose (1 with graphite)."], "members": [{"member": "Mo((CH3)3CN)2(N(CH3)2)2", "note": "None up to 923 K in rev-vdW-DF2, r²SCAN+rVV10, optB88-vdW and RPBE. With shared crowding, 873 K. The cycles already deposit from 748 K in rev-vdW-DF2 (solid MoC), 798 K in r²SCAN+rVV10 (solid MoC) and 748 K in optB88-vdW (solid MoC), and only the favouring of that solid keeps this from counting. How much of it would form wasn't calculated. The precursor's carbon has no sink in the model's main runs, so any that stays shuts the face, and limits the growth by assumption. A lack of deposition by the precursor alone, or a window's upper end, is therefore no sign that it's stable. In the other limit, if its carbon can also become graphite with no barrier, which may be too easy, the precursor alone first goes on depositing at 550 °C in rev-vdW-DF2. Only bare C atoms and chains become graphite, so any other fragments can jam the face, and delay that by over 100 K. Near or below the simulated amounts of C*, CN* and N*, DFT's layers rebuild the face or react, so their saturation is unsure, and a real face may go on reacting."}, {"member": "Mo((CH3)3CN)2Cl2", "note": "None up to 923 K in r²SCAN+rVV10 and RPBE. With shared crowding, 898 K. The cycles already deposit from 798 K in r²SCAN+rVV10 (solid MoC), and only the favouring of that solid keeps this from counting. How much of it would form wasn't calculated. At 525 °C rev-vdW-DF2 favours solid MoN after N2H4, by 0.21 eV an atom. The model keeps such atoms on top, for another dose to remove, so a real film may be less pure, or that solid. The precursor's carbon has no sink in the model's main runs, so any that stays shuts the face, and limits the growth by assumption. A lack of deposition by the precursor alone, or a window's upper end, is therefore no sign that it's stable. In the other limit, if its carbon can also become graphite with no barrier, which may be too easy, the precursor alone first goes on depositing at 625 °C in rev-vdW-DF2. Only bare C atoms and chains become graphite, so any other fragments can jam the face, and delay that by over 100 K. Near or below the simulated amounts of N*, DFT's layers rebuild the face or react, so their saturation is unsure, and a real face may go on reacting.", "rev-vdW-DF2": 798.0, "optB88-vdW": 798.0}, {"member": "Mo(C6H6)(CO)3", "note": "None up to 923 K in rev-vdW-DF2, r²SCAN+rVV10, optB88-vdW and RPBE. In optB88-vdW it may lie at a temperature above 673 K whose equations couldn't be integrated. The cycles already deposit from 723 K in optB88-vdW (solid C) and 373 K in RPBE (solid C), and only the favouring of that solid keeps this from counting. How much of it would form wasn't calculated. The precursor's carbon has no sink in the model's main runs, so any that stays shuts the face, and limits the growth by assumption. A lack of deposition by the precursor alone, or a window's upper end, is therefore no sign that it's stable. In the other limit, if its carbon can also become graphite with no barrier, which may be too easy, the precursor alone first goes on depositing at 225 °C in rev-vdW-DF2. Only bare C atoms and chains become graphite, so any other fragments can jam the face, and delay that by over 100 K. Growth counts as self-limited at 500 to 650 °C in rev-vdW-DF2; 575 to 650 °C in r²SCAN+rVV10; 200 to 650 °C in RPBE, though it's unlimited at a lower temperature. Only thresholds tell the two apart, so it may still rise in step with the dose. Growth counts as self-limited at 475 °C in r²SCAN+rVV10, but may not be saturated, since at up to 100 K less the deposit rises steeply with a longer dose. Near or below the simulated amounts of NH* and N*, DFT's layers rebuild the face or react, so their saturation is unsure, and a real face may go on reacting."}, {"member": "Mo(C6H6)2", "note": "None up to 923 K in rev-vdW-DF2, r²SCAN+rVV10, optB88-vdW and RPBE. How much of it would form wasn't calculated. The precursor's carbon has no sink in the model's main runs, so any that stays shuts the face, and limits the growth by assumption. A lack of deposition by the precursor alone, or a window's upper end, is therefore no sign that it's stable. In the other limit, if its carbon can also become graphite with no barrier, which may be too easy, the precursor alone first goes on depositing at 150 °C in rev-vdW-DF2. Only bare C atoms and chains become graphite, so any other fragments can jam the face, and delay that by over 100 K. Growth counts as self-limited at 525 to 650 °C in optB88-vdW; 525 to 650 °C in RPBE, though it's unlimited at a lower temperature. Only thresholds tell the two apart, so it may still rise in step with the dose. Near or below the simulated amounts of CN*, NH* and N*, DFT's layers rebuild the face or react, so their saturation is unsure, and a real face may go on reacting."}, {"member": "Mo(CH2CHCH2)4", "note": "None up to 923 K in rev-vdW-DF2, r²SCAN+rVV10, optB88-vdW and RPBE. With shared crowding, 873 K. The cycles already deposit from 698 K in rev-vdW-DF2 (solid C), 748 K in r²SCAN+rVV10 (solid MoC), 698 K in optB88-vdW (solid C) and 823 K in RPBE (solid Mo2C), and only the favouring of that solid keeps this from counting. How much of it would form wasn't calculated. As the precursor lands, a ligand already lets go of much of its hold on the metal, so its binding includes that, and its first barriers aren't those of the whole molecule. Whether a search finds such a form is partly chance, and can make similar precursors' binding differ by over 2 eV. The precursor's carbon has no sink in the model's main runs, so any that stays shuts the face, and limits the growth by assumption. A lack of deposition by the precursor alone, or a window's upper end, is therefore no sign that it's stable. In the other limit, if its carbon can also become graphite with no barrier, which may be too easy, the precursor alone first goes on depositing at 225 °C in rev-vdW-DF2. Only bare C atoms and chains become graphite, so any other fragments can jam the face, and delay that by over 100 K. Near or below the simulated amounts of CN*, NH* and N*, DFT's layers rebuild the face or react, so their saturation is unsure, and a real face may go on reacting."}, {"member": "Mo(CH2CHCH2)Cp(CO)2", "note": "None up to 923 K in rev-vdW-DF2, r²SCAN+rVV10, optB88-vdW and RPBE. With shared crowding, 848 K. The cycles already deposit from 673 K in rev-vdW-DF2 (solid C), 748 K in r²SCAN+rVV10 (solid C), 673 K in optB88-vdW (solid C) and 798 K in RPBE (solid Mo2C), and only the favouring of that solid keeps this from counting. How much of it would form wasn't calculated. As the precursor lands, a ligand already lets go of much of its hold on the metal, so its binding includes that, and its first barriers aren't those of the whole molecule. Whether a search finds such a form is partly chance, and can make similar precursors' binding differ by over 2 eV. The precursor's carbon has no sink in the model's main runs, so any that stays shuts the face, and limits the growth by assumption. A lack of deposition by the precursor alone, or a window's upper end, is therefore no sign that it's stable. In the other limit, if its carbon can also become graphite with no barrier, which may be too easy, the precursor alone first goes on depositing at 525 °C in rev-vdW-DF2. Only bare C atoms and chains become graphite, so any other fragments can jam the face, and delay that by over 100 K. At 400 °C in rev-vdW-DF2 the cycles don't settle, but swing, and their mean is given. Such swings need the model's uniform layer, and may not be real. Near or below the simulated amounts of NH* and N*, DFT's layers rebuild the face or react, so their saturation is unsure, and a real face may go on reacting."}, {"member": "Mo(CH2CHCHCH2)3", "note": "None up to 923 K in rev-vdW-DF2, r²SCAN+rVV10, optB88-vdW and RPBE. With shared crowding, 873 K. The cycles already deposit from 673 K in rev-vdW-DF2 (solid C), 723 K in r²SCAN+rVV10 (solid C), 648 K in optB88-vdW (solid C) and 798 K in RPBE (solid Mo2C), and only the favouring of that solid keeps this from counting. How much of it would form wasn't calculated. As the precursor lands, a ligand already lets go of much of its hold on the metal, so its binding includes that, and its first barriers aren't those of the whole molecule. Whether a search finds such a form is partly chance, and can make similar precursors' binding differ by over 2 eV. The precursor's carbon has no sink in the model's main runs, so any that stays shuts the face, and limits the growth by assumption. A lack of deposition by the precursor alone, or a window's upper end, is therefore no sign that it's stable. In the other limit, if its carbon can also become graphite with no barrier, which may be too easy, the precursor alone first goes on depositing at 125 °C in rev-vdW-DF2. Only bare C atoms and chains become graphite, so any other fragments can jam the face, and delay that by over 100 K. Near or below the simulated amounts of NH* and N*, DFT's layers rebuild the face or react, so their saturation is unsure, and a real face may go on reacting."}, {"member": "Mo(CO)6", "note": "With shared crowding, none. How much of it would form wasn't calculated. The precursor's carbon has no sink in the model's main runs, so any that stays shuts the face, and limits the growth by assumption. A lack of deposition by the precursor alone, or a window's upper end, is therefore no sign that it's stable. In the other limit, if its carbon can also become graphite with no barrier, which may be too easy, the precursor alone first goes on depositing at 125 °C in rev-vdW-DF2. Only bare C atoms and chains become graphite, so any other fragments can jam the face, and delay that by over 100 K. Near or below the simulated amounts of NH*, N* and O*, DFT's layers rebuild the face or react, so their saturation is unsure, and a real face may go on reacting.", "rev-vdW-DF2": 748.0, "r²SCAN+rVV10": 773.0, "optB88-vdW": 748.0, "RPBE": 773.0}, {"member": "Mo(N(CH3)2)4", "note": "None up to 923 K in rev-vdW-DF2, r²SCAN+rVV10, optB88-vdW and RPBE. With shared crowding, 823 K. The cycles already deposit from 723 K in rev-vdW-DF2 (solid MoC), 798 K in r²SCAN+rVV10 (solid MoC) and 723 K in optB88-vdW (solid C), and only the favouring of that solid keeps this from counting. How much of it would form wasn't calculated. The precursor's carbon has no sink in the model's main runs, so any that stays shuts the face, and limits the growth by assumption. A lack of deposition by the precursor alone, or a window's upper end, is therefore no sign that it's stable. In the other limit, if its carbon can also become graphite with no barrier, which may be too easy, the precursor alone first goes on depositing at 525 °C in rev-vdW-DF2. Only bare C atoms and chains become graphite, so any other fragments can jam the face, and delay that by over 100 K. Near or below the simulated amounts of C*, CN*, NH* and N*, DFT's layers rebuild the face or react, so their saturation is unsure, and a real face may go on reacting."}, {"member": "Mo(PF3)6", "note": "None up to 923 K in rev-vdW-DF2, r²SCAN+rVV10, optB88-vdW and RPBE. Near or below the simulated amounts of NH* and N*, DFT's layers rebuild the face or react, so their saturation is unsure, and a real face may go on reacting."}, {"member": "Mo(PhEt)2", "note": "None up to 923 K in rev-vdW-DF2, r²SCAN+rVV10, optB88-vdW and RPBE. With shared crowding, 773 K. The cycles already deposit from 723 K in rev-vdW-DF2 (solid MoC), 798 K in r²SCAN+rVV10 (solid MoC) and 723 K in optB88-vdW (solid MoC), and only the favouring of that solid keeps this from counting. How much of it would form wasn't calculated. The precursor's carbon has no sink in the model's main runs, so any that stays shuts the face, and limits the growth by assumption. A lack of deposition by the precursor alone, or a window's upper end, is therefore no sign that it's stable. In the other limit, if its carbon can also become graphite with no barrier, which may be too easy, the precursor alone first goes on depositing at 200 °C in rev-vdW-DF2. Only bare C atoms and chains become graphite, so any other fragments can jam the face, and delay that by over 100 K. Near or below the simulated amounts of CN*, NH* and N*, DFT's layers rebuild the face or react, so their saturation is unsure, and a real face may go on reacting."}, {"member": "Mo(PhMe)2", "note": "None up to 923 K in rev-vdW-DF2, r²SCAN+rVV10, optB88-vdW and RPBE. With shared crowding, 848 K. The cycles already deposit from 723 K in rev-vdW-DF2 (solid MoC), 773 K in r²SCAN+rVV10 (solid MoC) and 698 K in optB88-vdW (solid C), and only the favouring of that solid keeps this from counting. How much of it would form wasn't calculated. The precursor's carbon has no sink in the model's main runs, so any that stays shuts the face, and limits the growth by assumption. A lack of deposition by the precursor alone, or a window's upper end, is therefore no sign that it's stable. In the other limit, if its carbon can also become graphite with no barrier, which may be too easy, the precursor alone first goes on depositing at 100 °C in rev-vdW-DF2. Only bare C atoms and chains become graphite, so any other fragments can jam the face, and delay that by over 100 K. Near or below the simulated amounts of CN*, NH* and N*, DFT's layers rebuild the face or react, so their saturation is unsure, and a real face may go on reacting."}, {"member": "Mo(acac)3", "note": "None up to 923 K in rev-vdW-DF2, r²SCAN+rVV10, optB88-vdW and RPBE. With shared crowding, 823 K. The cycles already deposit from 798 K in rev-vdW-DF2 (solid MoC), 898 K in r²SCAN+rVV10 (solid MoC) and 773 K in optB88-vdW (solid MoC), and only the favouring of that solid keeps this from counting. How much of it would form wasn't calculated. As the precursor lands, a ligand already lets go of much of its hold on the metal, so its binding includes that, and its first barriers aren't those of the whole molecule. Whether a search finds such a form is partly chance, and can make similar precursors' binding differ by over 2 eV. The precursor's carbon has no sink in the model's main runs, so any that stays shuts the face, and limits the growth by assumption. A lack of deposition by the precursor alone, or a window's upper end, is therefore no sign that it's stable. In the other limit, if its carbon can also become graphite with no barrier, which may be too easy, the precursor alone first goes on depositing at 625 °C in rev-vdW-DF2. Only bare C atoms and chains become graphite, so any other fragments can jam the face, and delay that by over 100 K. Near or below the simulated amounts of NH* and N*, DFT's layers rebuild the face or react, so their saturation is unsure, and a real face may go on reacting."}, {"member": "MoBr4", "note": "None up to 923 K in RPBE. With shared crowding, 823 K. The cycles already deposit from 723 K in rev-vdW-DF2 (solid Mo2N) and 748 K in optB88-vdW (solid MoBr2), and only the favouring of that solid keeps this from counting. How much of it would form wasn't calculated. Up to 400 °C the film is etched as MoBr3 in only some functionals (375 to 400 °C in RPBE), so that may be their error. At 375 °C that gas's vapour pressure is about 1e-4 Pa in rev-vdW-DF2, 1e-6 Pa in r²SCAN+rVV10, 1e-5 Pa in optB88-vdW and 1e7 Pa in RPBE. Near or below the simulated amounts of NH* and N*, DFT's layers rebuild the face or react, so their saturation is unsure, and a real face may go on reacting.", "rev-vdW-DF2": 748.0, "r²SCAN+rVV10": 823.0, "optB88-vdW": 773.0}, {"member": "MoCl4", "note": "None up to 923 K in r²SCAN+rVV10, optB88-vdW and RPBE. With shared crowding, none. At 525 °C rev-vdW-DF2 favours solid MoCl2 after MoCl4, by 0.05 eV an atom; and MoN after N2H4, by 0.21 eV an atom. The model keeps such atoms on top, for another dose to remove, so a real film may be less pure, or that solid. Up to 400 °C the film is etched as MoCl3 in only some functionals (375 to 400 °C in RPBE), so that may be their error. At 375 °C that gas's vapour pressure is about 1e-4 Pa in rev-vdW-DF2, 1e-5 Pa in r²SCAN+rVV10, 1e-5 Pa in optB88-vdW and 1e8 Pa in RPBE. Near or below the simulated amounts of NH* and N*, DFT's layers rebuild the face or react, so their saturation is unsure, and a real face may go on reacting.", "rev-vdW-DF2": 798.0}, {"member": "MoCl5", "note": "None up to 923 K in rev-vdW-DF2, r²SCAN+rVV10, optB88-vdW and RPBE. MoCl4 leaves as fast as its vapour pressure in the model allows at 50 °C in optB88-vdW. That rate is an upper bound, and the pressure can be several powers of ten off, so any etching, onset or end of growth there is unsure. Up to 400 °C the film is etched as MoCl4 in only some functionals (375 to 400 °C in RPBE), so that may be their error. Near or below the simulated amounts of NH* and N*, DFT's layers rebuild the face or react, so their saturation is unsure, and a real face may go on reacting."}, {"member": "MoCp(CO)2(NO)", "note": "None up to 923 K in rev-vdW-DF2, r²SCAN+rVV10, optB88-vdW and RPBE. The cycles already deposit from 698 K in rev-vdW-DF2 (solid MoC), 773 K in r²SCAN+rVV10 (solid MoC), 673 K in optB88-vdW (solid C) and 848 K in RPBE (solid C), and only the favouring of that solid keeps this from counting. How much of it would form wasn't calculated. The precursor's carbon has no sink in the model's main runs, so any that stays shuts the face, and limits the growth by assumption. A lack of deposition by the precursor alone, or a window's upper end, is therefore no sign that it's stable. In the other limit, if its carbon can also become graphite with no barrier, which may be too easy, the precursor alone first goes on depositing at 575 °C in rev-vdW-DF2. Only bare C atoms and chains become graphite, so any other fragments can jam the face, and delay that by over 100 K. Near or below the simulated amounts of NH*, N* and O*, DFT's layers rebuild the face or react, so their saturation is unsure, and a real face may go on reacting."}, {"member": "MoCp2Cl2", "note": "None up to 923 K in rev-vdW-DF2, r²SCAN+rVV10, optB88-vdW and RPBE. With shared crowding, 848 K. The cycles already deposit from 773 K in rev-vdW-DF2 (solid MoC), 748 K in r²SCAN+rVV10 (solid MoC), 748 K in optB88-vdW (solid MoC) and 823 K in RPBE (solid Mo2C), and only the favouring of that solid keeps this from counting. How much of it would form wasn't calculated. As the precursor lands, a ligand already lets go of much of its hold on the metal, so its binding includes that, and its first barriers aren't those of the whole molecule. Whether a search finds such a form is partly chance, and can make similar precursors' binding differ by over 2 eV. The precursor's carbon has no sink in the model's main runs, so any that stays shuts the face, and limits the growth by assumption. A lack of deposition by the precursor alone, or a window's upper end, is therefore no sign that it's stable. In the other limit, if its carbon can also become graphite with no barrier, which may be too easy, the precursor alone first goes on depositing at 400 °C in rev-vdW-DF2. Only bare C atoms and chains become graphite, so any other fragments can jam the face, and delay that by over 100 K. Near or below the simulated amounts of NH* and N*, DFT's layers rebuild the face or react, so their saturation is unsure, and a real face may go on reacting."}, {"member": "MoF5", "note": "None up to 923 K in RPBE. With shared crowding, 823 K. The cycles already deposit from 723 K in rev-vdW-DF2 (solid Mo2N), 448 K in r²SCAN+rVV10 (solid MoN) and 423 K in optB88-vdW (solid MoN), and only the favouring of that solid keeps this from counting. How much of it would form wasn't calculated. MoF4 leaves as fast as its vapour pressure in the model allows at 100 °C in rev-vdW-DF2; 175 to 225 °C in r²SCAN+rVV10; 150 to 175 °C in optB88-vdW. That rate is an upper bound, and the pressure can be several powers of ten off, so any etching, onset or end of growth there is unsure. Growth counts as self-limited at 525 to 650 °C in r²SCAN+rVV10; 475 to 650 °C in optB88-vdW, though it's unlimited at a lower temperature. Only thresholds tell the two apart, so it may still rise in step with the dose. Up to 400 °C the film is etched as MoF4 in only some functionals (325 to 400 °C in RPBE), so that may be their error. Near or below the simulated amounts of NH* and N*, DFT's layers rebuild the face or react, so their saturation is unsure, and a real face may go on reacting.", "rev-vdW-DF2": 748.0, "r²SCAN+rVV10": 798.0, "optB88-vdW": 748.0}, {"member": "MoF6", "note": "None up to 923 K in RPBE. With shared crowding, none. The cycles already deposit from 723 K in rev-vdW-DF2 (solid Mo2N), and only the favouring of that solid keeps this from counting. How much of it would form wasn't calculated. Up to 400 °C the film is etched as MoF4 in only some functionals (325 to 400 °C in RPBE), so that may be their error. Near or below the simulated amounts of NH* and N*, DFT's layers rebuild the face or react, so their saturation is unsure, and a real face may go on reacting.", "rev-vdW-DF2": 748.0, "r²SCAN+rVV10": 798.0, "optB88-vdW": 773.0}, {"member": "MoH2(EtCp)2", "note": "None up to 923 K in rev-vdW-DF2, r²SCAN+rVV10, optB88-vdW and RPBE. With shared crowding, 873 K. The cycles already deposit from 698 K in rev-vdW-DF2 (solid C), 773 K in r²SCAN+rVV10 (solid MoC), 698 K in optB88-vdW (solid C) and 398 K in RPBE (solid MoN), and only the favouring of that solid keeps this from counting. How much of it would form wasn't calculated. As the precursor lands, a ligand already lets go of much of its hold on the metal, so its binding includes that, and its first barriers aren't those of the whole molecule. Whether a search finds such a form is partly chance, and can make similar precursors' binding differ by over 2 eV. The precursor's carbon has no sink in the model's main runs, so any that stays shuts the face, and limits the growth by assumption. A lack of deposition by the precursor alone, or a window's upper end, is therefore no sign that it's stable. In the other limit, if its carbon can also become graphite with no barrier, which may be too easy, the precursor alone first goes on depositing at 200 °C in rev-vdW-DF2. Only bare C atoms and chains become graphite, so any other fragments can jam the face, and delay that by over 100 K. Growth counts as self-limited at 400 to 650 °C in RPBE, though it's unlimited at a lower temperature. Only thresholds tell the two apart, so it may still rise in step with the dose. Near or below the simulated amounts of CN*, NH* and N*, DFT's layers rebuild the face or react, so their saturation is unsure, and a real face may go on reacting."}, {"member": "MoH2Cp2", "note": "None up to 923 K in rev-vdW-DF2, r²SCAN+rVV10, optB88-vdW and RPBE. With shared crowding, 873 K. The cycles already deposit from 648 K in rev-vdW-DF2 (solid C), 673 K in r²SCAN+rVV10 (solid C), 648 K in optB88-vdW (solid C) and 798 K in RPBE (solid Mo2C), and only the favouring of that solid keeps this from counting. How much of it would form wasn't calculated. As the precursor lands, a ligand already lets go of much of its hold on the metal, so its binding includes that, and its first barriers aren't those of the whole molecule. Whether a search finds such a form is partly chance, and can make similar precursors' binding differ by over 2 eV. The precursor's carbon has no sink in the model's main runs, so any that stays shuts the face, and limits the growth by assumption. A lack of deposition by the precursor alone, or a window's upper end, is therefore no sign that it's stable. In the other limit, if its carbon can also become graphite with no barrier, which may be too easy, the precursor alone first goes on depositing at 75 °C in rev-vdW-DF2. Only bare C atoms and chains become graphite, so any other fragments can jam the face, and delay that by over 100 K. Near or below the simulated amounts of NH* and N*, DFT's layers rebuild the face or react, so their saturation is unsure, and a real face may go on reacting."}, {"member": "MoHCp(CO)3", "note": "None up to 923 K in rev-vdW-DF2, r²SCAN+rVV10, optB88-vdW and RPBE. With shared crowding, 898 K. How much of it would form wasn't calculated. The precursor's carbon has no sink in the model's main runs, so any that stays shuts the face, and limits the growth by assumption. A lack of deposition by the precursor alone, or a window's upper end, is therefore no sign that it's stable. In the other limit, if its carbon can also become graphite with no barrier, which may be too easy, the precursor alone first goes on depositing at 250 °C in rev-vdW-DF2. Only bare C atoms and chains become graphite, so any other fragments can jam the face, and delay that by over 100 K. Near or below the simulated amounts of NH* and N*, DFT's layers rebuild the face or react, so their saturation is unsure, and a real face may go on reacting."}, {"member": "MoI4", "note": "With shared crowding, 823 K. How much of it would form wasn't calculated. MoI3 leaves as fast as its vapour pressure in the model allows at 400 to 425 °C in rev-vdW-DF2; 425 to 525 °C in r²SCAN+rVV10; 425 to 450 °C in optB88-vdW. That rate is an upper bound, and the pressure can be several powers of ten off, so any etching, onset or end of growth there is unsure. In rev-vdW-DF2 MoI4's dose is over 10,000 times its vapour pressure at 50 to 75 °C, so it would probably just condense there. The model doesn't let it, so any growth there may be false. Near or below the simulated amounts of NH* and N*, DFT's layers rebuild the face or react, so their saturation is unsure, and a real face may go on reacting.", "rev-vdW-DF2": 748.0, "r²SCAN+rVV10": 773.0, "optB88-vdW": 748.0, "RPBE": 473.0}, {"member": "MoO2(acac)2", "note": "None up to 923 K in rev-vdW-DF2, r²SCAN+rVV10 and RPBE. With shared crowding, 898 K. The cycles already deposit from 773 K in rev-vdW-DF2 (solid MoC) and 848 K in r²SCAN+rVV10 (solid MoC), and only the favouring of that solid keeps this from counting. How much of it would form wasn't calculated. The precursor's carbon has no sink in the model's main runs, so any that stays shuts the face, and limits the growth by assumption. A lack of deposition by the precursor alone, or a window's upper end, is therefore no sign that it's stable. In the other limit, if its carbon can also become graphite with no barrier, which may be too easy, the precursor alone first goes on depositing at 625 °C in rev-vdW-DF2. Only bare C atoms and chains become graphite, so any other fragments can jam the face, and delay that by over 100 K. Near or below the simulated amounts of NH*, N* and O*, DFT's layers rebuild the face or react, so their saturation is unsure, and a real face may go on reacting.", "optB88-vdW": 773.0}, {"member": "MoO2Br2", "note": "None up to 923 K in rev-vdW-DF2, r²SCAN+rVV10, optB88-vdW and RPBE. Near or below the simulated amounts of NH*, N* and O*, DFT's layers rebuild the face or react, so their saturation is unsure, and a real face may go on reacting."}, {"member": "MoO2Cl2", "note": "None up to 923 K in rev-vdW-DF2, r²SCAN+rVV10, optB88-vdW and RPBE. Near or below the simulated amounts of NH*, N* and O*, DFT's layers rebuild the face or react, so their saturation is unsure, and a real face may go on reacting."}, {"member": "MoO2F2", "note": "None up to 923 K in rev-vdW-DF2, r²SCAN+rVV10, optB88-vdW and RPBE. Near or below the simulated amounts of NH*, N* and O*, DFT's layers rebuild the face or react, so their saturation is unsure, and a real face may go on reacting."}, {"member": "MoO2I2", "note": "None up to 923 K in rev-vdW-DF2, r²SCAN+rVV10, optB88-vdW and RPBE. In rev-vdW-DF2 MoO2I2's dose is over 10,000 times its vapour pressure at 50 to 75 °C, so it would probably just condense there. The model doesn't let it, so any growth there may be false. Near or below the simulated amounts of NH*, N* and O*, DFT's layers rebuild the face or react, so their saturation is unsure, and a real face may go on reacting."}, {"member": "MoOCl3", "note": "None up to 923 K in r²SCAN+rVV10, optB88-vdW and RPBE. With shared crowding, 798 K. The cycles already deposit from 648 K in rev-vdW-DF2 (solid MoN), and only the favouring of that solid keeps this from counting. How much of it would form wasn't calculated. MoCl3 or MoCl4 or MoOCl2 leaves as fast as its vapour pressure in the model allows at 50 to 150 and 350 to 375 °C in optB88-vdW. That rate is an upper bound, and the pressure can be several powers of ten off, so any etching, onset or end of growth there is unsure. Growth counts as self-limited at 575 to 650 °C in rev-vdW-DF2, though it's unlimited at a lower temperature. Only thresholds tell the two apart, so it may still rise in step with the dose. Up to 400 °C the film is etched as MoO2Cl2 in only some functionals (325 °C in RPBE), so that may be their error. Up to 400 °C the film is etched as MoCl4 in only some functionals (350 to 400 °C in RPBE), so that may be their error. Near or below the simulated amounts of NH*, N* and O*, DFT's layers rebuild the face or react, so their saturation is unsure, and a real face may go on reacting.", "rev-vdW-DF2": 748.0}, {"member": "MoOCl4", "note": "None up to 923 K in rev-vdW-DF2, r²SCAN+rVV10, optB88-vdW and RPBE. Near or below the simulated amounts of NH*, N* and O*, DFT's layers rebuild the face or react, so their saturation is unsure, and a real face may go on reacting."}, {"member": "MoOF4", "note": "None up to 923 K in r²SCAN+rVV10 and RPBE. With shared crowding, 823 K. The cycles already deposit from 723 K in rev-vdW-DF2 (solid Mo2N), and only the favouring of that solid keeps this from counting. How much of it would form wasn't calculated. At 325 °C in RPBE the cycles don't settle, but swing, and their mean is given. Such swings need the model's uniform layer, and may not be real. Up to 400 °C the film is etched as MoF4 in only some functionals (350 to 400 °C in RPBE), so that may be their error. Near or below the simulated amounts of NH*, N* and O*, DFT's layers rebuild the face or react, so their saturation is unsure, and a real face may go on reacting.", "rev-vdW-DF2": 748.0, "optB88-vdW": 748.0}], "agreement": {"margin": 25.0, "all methods but RPBE": {"on_each_member's_sign": {"agree": 7, "disagree": 0}, "on_each_pair's_order": {"agree": 4, "disagree": 0, "too_close_to_tell": 17}}, "all methods": {"on_each_member's_sign": {"agree": 7, "disagree": 0}, "on_each_pair's_order": {"agree": 4, "disagree": 0, "too_close_to_tell": 17}}, "optB88-vdW against rev-vdW-DF2": {"on_each_member's_sign": {"agree": 7, "disagree": 0}, "on_each_pair's_order": {"agree": 4, "disagree": 0, "too_close_to_tell": 17}, "mean_difference": 7.14, "mean_absolute_difference_as_percent_of_the_mean_size": 0.9, "mean_absolute_difference_in_changes_between_members_as_percent_of_their_mean_size": null}, "r²SCAN+rVV10 against rev-vdW-DF2": {"on_each_member's_sign": {"agree": 5, "disagree": 0}, "on_each_pair's_order": {"agree": 0, "disagree": 0, "too_close_to_tell": 10}, "mean_difference": 45.0, "mean_absolute_difference_as_percent_of_the_mean_size": 6.0, "mean_absolute_difference_in_changes_between_members_as_percent_of_their_mean_size": null}, "RPBE against rev-vdW-DF2": {"on_each_member's_sign": {"agree": 2, "disagree": 0}, "on_each_pair's_order": {"agree": 0, "disagree": 0, "too_close_to_tell": 1}, "mean_difference": -125.0, "mean_absolute_difference_as_percent_of_the_mean_size": 20.1, "mean_absolute_difference_in_changes_between_members_as_percent_of_their_mean_size": null}}}, {"quantity": "the lowest temperature at which the precursor by itself goes on depositing its metal, or a carbide, nitride, oxide or phosphide of it, in K", "methods_and_checks": ["Our own mean-field simulations of thermal ALD on one face of the film, every 25 °C from 50 to 650 °C, with rate constants from plane-wave DFT: rev-vdW-DF2's structures and vibrations, and each functional's single points. Doses are 10 Pa of the precursor for 2 s and 100 Pa of each co-reactant for 10 s. optB88-vdW is close kin to rev-vdW-DF2, and RPBE has no dispersion, which can give a molecule a false barrier to landing. The model has only the film's own surface and buries free carbon only where a quantity says so, so it can miss the decomposition that ends a real window. It assumes that by-products never return, so that an uphill cycle can run, that a dose of Si or B limits itself, and that just one layer of a compound film can react in a cycle, and mixes freely. It also assumes that H and a co-reactant's own species don't crowd the precursor's, though in DFT's layers they do. Many windows rest on that, so a note gives rev-vdW-DF2's value with shared crowding where it differs. Each cycle has its own list of steps, whose choice can change a carbon-bearing precursor's growth hundreds of times, and decide whether there is any. A full layer can jam, since a step's products need their whole size in it, which can give a false lack of growth. Growth can be very sensitive to those sizes: making one residue 7% smaller cut one cycle's a hundredfold, and giving fragments that differ only in H their own sizes, in place of one, moved some onsets by over 200 K, in several functionals alike. Growth counts as the film's where it's near its composition, the precursor doesn't go on depositing with its residues, and no one foreign solid stays favoured, with over one atom a nm² of its foreign elements on the face, through all the doses (in unlimited growth, the precursor's) of the last cycle, or of most of the last ones where they swing. One usually is after some dose, so a real film may be impure. Growth doesn't count as self-limited where a longer dose of the precursor, or of a co-reactant with Al or Zn, was found to raise the deposit steeply, to several layers. All four functionals put every checked deposition from a halide, a carbonyl or RuO4 too far uphill, by about half of its enthalpy's mean size, so a lack of growth, or etching, may be false even where they agree. This model missed our pass mark against published processes (70% of each outcome right, and temperatures within 50 K, better than guessing their median and 75% in order). So did an earlier version, whose cases guided its changes. It ran at its own doses, on flat faces, and is fitted to no case, but wasn't built blind to any. Growth counted, self-limited or not, at any temperature that the paper tried, unless one foreign solid stayed favoured. The figures are rev-vdW-DF2's. Its new cases are too few for a pass. Of 6 processes that grew the metal, it grew it in 3, but all of those are just old cases with one more dose. In 6 that grew an oxide or a nitride, it grew no metal, but nothing else either. For 7 precursors, its temperatures of decomposition were a mean 219 K from the published ones (42% of the absolute temperature; +162 K with its sign), or 120 K (23%; +40 K) if their carbon can become graphite, against 85 K for guessing their median. Many of the published ones are only upper bounds, and one is disputed. On the old cases, which are no test of the changes, it grew the metal in 19 of the 24 that did (RPBE in 4, and rev-vdW-DF2 in 2 if every adsorbate crowds every other), and wrongly in 3 of the 11 that didn't. It was off by 78 K (16%; +58 K) in 18 lowest reported temperatures of growth, against 47 K for guessing, and by 267 K (50%; +255 K) in 8 of decomposition, or 126 K (24%; +37 K) with graphite, against 86 K. Temperatures outside 50 to 650 °C count as those ends, and without graphite 9 of the 15 precursors didn't decompose below 650 °C. Most of the processes that grew the metal burn the ligands of Ru, Rh or Ir, and none confirms the model's growth from a chloride, or of a silicide or an aluminide. The model also missed our pass mark on published processes for Co, Cu, Ni, Pt, W and four nitrides, with no silicide or aluminide among them. They were listed beforehand, but the model was then changed after runs on closely related cycles, and a few weren't calculated. In rev-vdW-DF2 it grew the metal in 13 of 15 that did (7 if every adsorbate crowds every other, and 4 in RPBE), though two of those were only a Cu precursor's own decomposition. The count stayed at 13 until more of nitrogen's steps were added, which made it 14, but that came after these results had been seen, so the gain is no test. It grew the metal in just 2 of 12 more that had been set aside as poorer tests. It grew a conducting nitride in 2 of 10 that did, and only from 450 °C. Of 28 that gave an oxide, another nitride or nothing, it wrongly grew the conductor in 11 (4 with that crowding), and nothing in 14. With O₂ or O₃ as the only co-reactant, all 12 processes of Co, Cu, Ni and W really gave oxides, but it gave the metal in 7. It was off by a mean 122 K (23% of the absolute temperature; +89 K with its sign) in 11 lowest reported temperatures of growth, most of all on the nitrides, against 79 K for guessing their median. In 11 temperatures of decomposition, many only bounds and none on Cu or Ni, it was off by 264 K (51%; +264 K), or 135 K (26%; +84 K) with graphite, against 66 K. Those figures count as 650 °C the 2 that didn't grow below that, and the 7 that didn't decompose (1 with graphite)."], "members": [{"member": "Mo((CH3)3CN)2(N(CH3)2)2", "note": "No temperature can be given in rev-vdW-DF2, r²SCAN+rVV10, optB88-vdW and RPBE. The precursor's carbon has no sink in the model's main runs, so any that stays shuts the face, and limits the growth by assumption. A lack of deposition by the precursor alone, or a window's upper end, is therefore no sign that it's stable. In the other limit, if its carbon can also become graphite with no barrier, which may be too easy, the precursor alone first goes on depositing at 550 °C in rev-vdW-DF2. Only bare C atoms and chains become graphite, so any other fragments can jam the face, and delay that by over 100 K. Near or below the simulated amounts of C*, CN* and N*, DFT's layers rebuild the face or react, so their saturation is unsure, and a real face may go on reacting."}, {"member": "Mo((CH3)3CN)2Cl2", "note": "No temperature can be given in rev-vdW-DF2, r²SCAN+rVV10, optB88-vdW and RPBE. The precursor's carbon has no sink in the model's main runs, so any that stays shuts the face, and limits the growth by assumption. A lack of deposition by the precursor alone, or a window's upper end, is therefore no sign that it's stable. In the other limit, if its carbon can also become graphite with no barrier, which may be too easy, the precursor alone first goes on depositing at 625 °C in rev-vdW-DF2. Only bare C atoms and chains become graphite, so any other fragments can jam the face, and delay that by over 100 K. Near or below the simulated amounts of N*, DFT's layers rebuild the face or react, so their saturation is unsure, and a real face may go on reacting."}, {"member": "Mo(C6H6)(CO)3", "note": "The precursor's carbon has no sink in the model's main runs, so any that stays shuts the face, and limits the growth by assumption. A lack of deposition by the precursor alone, or a window's upper end, is therefore no sign that it's stable. In the other limit, if its carbon can also become graphite with no barrier, which may be too easy, the precursor alone first goes on depositing at 225 °C in rev-vdW-DF2. Only bare C atoms and chains become graphite, so any other fragments can jam the face, and delay that by over 100 K.", "rev-vdW-DF2": 648.0, "optB88-vdW": 523.0, "RPBE": 398.0}, {"member": "Mo(C6H6)2", "note": "Perhaps lower in RPBE. The precursor's carbon has no sink in the model's main runs, so any that stays shuts the face, and limits the growth by assumption. A lack of deposition by the precursor alone, or a window's upper end, is therefore no sign that it's stable. In the other limit, if its carbon can also become graphite with no barrier, which may be too easy, the precursor alone first goes on depositing at 150 °C in rev-vdW-DF2. Only bare C atoms and chains become graphite, so any other fragments can jam the face, and delay that by over 100 K."}, {"member": "Mo(CH2CHCH2)4", "note": "No temperature can be given in rev-vdW-DF2, r²SCAN+rVV10, optB88-vdW and RPBE. As the precursor lands, a ligand already lets go of much of its hold on the metal, so its binding includes that, and its first barriers aren't those of the whole molecule. Whether a search finds such a form is partly chance, and can make similar precursors' binding differ by over 2 eV. The precursor's carbon has no sink in the model's main runs, so any that stays shuts the face, and limits the growth by assumption. A lack of deposition by the precursor alone, or a window's upper end, is therefore no sign that it's stable. In the other limit, if its carbon can also become graphite with no barrier, which may be too easy, the precursor alone first goes on depositing at 225 °C in rev-vdW-DF2. Only bare C atoms and chains become graphite, so any other fragments can jam the face, and delay that by over 100 K."}, {"member": "Mo(CH2CHCH2)Cp(CO)2", "note": "No temperature can be given in rev-vdW-DF2, r²SCAN+rVV10, optB88-vdW and RPBE. As the precursor lands, a ligand already lets go of much of its hold on the metal, so its binding includes that, and its first barriers aren't those of the whole molecule. Whether a search finds such a form is partly chance, and can make similar precursors' binding differ by over 2 eV. The precursor's carbon has no sink in the model's main runs, so any that stays shuts the face, and limits the growth by assumption. A lack of deposition by the precursor alone, or a window's upper end, is therefore no sign that it's stable. In the other limit, if its carbon can also become graphite with no barrier, which may be too easy, the precursor alone first goes on depositing at 525 °C in rev-vdW-DF2. Only bare C atoms and chains become graphite, so any other fragments can jam the face, and delay that by over 100 K."}, {"member": "Mo(CH2CHCHCH2)3", "note": "No temperature can be given in rev-vdW-DF2, r²SCAN+rVV10, optB88-vdW and RPBE. As the precursor lands, a ligand already lets go of much of its hold on the metal, so its binding includes that, and its first barriers aren't those of the whole molecule. Whether a search finds such a form is partly chance, and can make similar precursors' binding differ by over 2 eV. The precursor's carbon has no sink in the model's main runs, so any that stays shuts the face, and limits the growth by assumption. A lack of deposition by the precursor alone, or a window's upper end, is therefore no sign that it's stable. In the other limit, if its carbon can also become graphite with no barrier, which may be too easy, the precursor alone first goes on depositing at 125 °C in rev-vdW-DF2. Only bare C atoms and chains become graphite, so any other fragments can jam the face, and delay that by over 100 K."}, {"member": "Mo(CO)6", "note": "Perhaps lower in RPBE. The precursor's carbon has no sink in the model's main runs, so any that stays shuts the face, and limits the growth by assumption. A lack of deposition by the precursor alone, or a window's upper end, is therefore no sign that it's stable. In the other limit, if its carbon can also become graphite with no barrier, which may be too easy, the precursor alone first goes on depositing at 125 °C in rev-vdW-DF2. Only bare C atoms and chains become graphite, so any other fragments can jam the face, and delay that by over 100 K. Near or below the simulated amounts of O*, DFT's layers rebuild the face or react, so their saturation is unsure, and a real face may go on reacting.", "rev-vdW-DF2": 398.0, "r²SCAN+rVV10": 423.0, "optB88-vdW": 398.0}, {"member": "Mo(N(CH3)2)4", "note": "No temperature can be given in rev-vdW-DF2, r²SCAN+rVV10, optB88-vdW and RPBE. The precursor's carbon has no sink in the model's main runs, so any that stays shuts the face, and limits the growth by assumption. A lack of deposition by the precursor alone, or a window's upper end, is therefore no sign that it's stable. In the other limit, if its carbon can also become graphite with no barrier, which may be too easy, the precursor alone first goes on depositing at 525 °C in rev-vdW-DF2. Only bare C atoms and chains become graphite, so any other fragments can jam the face, and delay that by over 100 K. Near or below the simulated amounts of C*, CN*, NH* and N*, DFT's layers rebuild the face or react, so their saturation is unsure, and a real face may go on reacting."}, {"member": "Mo(PF3)6", "note": "None up to 923 K in rev-vdW-DF2, r²SCAN+rVV10, optB88-vdW and RPBE."}, {"member": "Mo(PhEt)2", "note": "No temperature can be given in r²SCAN+rVV10 and RPBE. With shared crowding, 873 K. The precursor's carbon has no sink in the model's main runs, so any that stays shuts the face, and limits the growth by assumption. A lack of deposition by the precursor alone, or a window's upper end, is therefore no sign that it's stable. In the other limit, if its carbon can also become graphite with no barrier, which may be too easy, the precursor alone first goes on depositing at 200 °C in rev-vdW-DF2. Only bare C atoms and chains become graphite, so any other fragments can jam the face, and delay that by over 100 K.", "rev-vdW-DF2": 923.0, "optB88-vdW": 898.0}, {"member": "Mo(PhMe)2", "note": "No temperature can be given in rev-vdW-DF2, r²SCAN+rVV10, optB88-vdW and RPBE. The precursor's carbon has no sink in the model's main runs, so any that stays shuts the face, and limits the growth by assumption. A lack of deposition by the precursor alone, or a window's upper end, is therefore no sign that it's stable. In the other limit, if its carbon can also become graphite with no barrier, which may be too easy, the precursor alone first goes on depositing at 100 °C in rev-vdW-DF2. Only bare C atoms and chains become graphite, so any other fragments can jam the face, and delay that by over 100 K."}, {"member": "Mo(acac)3", "note": "No temperature can be given in rev-vdW-DF2, r²SCAN+rVV10, optB88-vdW and RPBE. As the precursor lands, a ligand already lets go of much of its hold on the metal, so its binding includes that, and its first barriers aren't those of the whole molecule. Whether a search finds such a form is partly chance, and can make similar precursors' binding differ by over 2 eV. The precursor's carbon has no sink in the model's main runs, so any that stays shuts the face, and limits the growth by assumption. A lack of deposition by the precursor alone, or a window's upper end, is therefore no sign that it's stable. In the other limit, if its carbon can also become graphite with no barrier, which may be too easy, the precursor alone first goes on depositing at 625 °C in rev-vdW-DF2. Only bare C atoms and chains become graphite, so any other fragments can jam the face, and delay that by over 100 K."}, {"member": "MoBr4", "note": "None up to 923 K in RPBE.", "rev-vdW-DF2": 723.0, "r²SCAN+rVV10": 823.0, "optB88-vdW": 748.0}, {"member": "MoCl4", "note": "None up to 923 K in rev-vdW-DF2, r²SCAN+rVV10, optB88-vdW and RPBE."}, {"member": "MoCl5", "note": "None up to 923 K in rev-vdW-DF2, r²SCAN+rVV10, optB88-vdW and RPBE. MoCl4 leaves as fast as its vapour pressure in the model allows at 50 °C in optB88-vdW. That rate is an upper bound, and the pressure can be several powers of ten off, so any etching, onset or end of growth there is unsure."}, {"member": "MoCp(CO)2(NO)", "note": "No temperature can be given in rev-vdW-DF2, r²SCAN+rVV10, optB88-vdW and RPBE. The precursor's carbon has no sink in the model's main runs, so any that stays shuts the face, and limits the growth by assumption. A lack of deposition by the precursor alone, or a window's upper end, is therefore no sign that it's stable. In the other limit, if its carbon can also become graphite with no barrier, which may be too easy, the precursor alone first goes on depositing at 575 °C in rev-vdW-DF2. Only bare C atoms and chains become graphite, so any other fragments can jam the face, and delay that by over 100 K. Near or below the simulated amounts of NH*, N* and O*, DFT's layers rebuild the face or react, so their saturation is unsure, and a real face may go on reacting."}, {"member": "MoCp2Cl2", "note": "No temperature can be given in rev-vdW-DF2, r²SCAN+rVV10, optB88-vdW and RPBE. As the precursor lands, a ligand already lets go of much of its hold on the metal, so its binding includes that, and its first barriers aren't those of the whole molecule. Whether a search finds such a form is partly chance, and can make similar precursors' binding differ by over 2 eV. The precursor's carbon has no sink in the model's main runs, so any that stays shuts the face, and limits the growth by assumption. A lack of deposition by the precursor alone, or a window's upper end, is therefore no sign that it's stable. In the other limit, if its carbon can also become graphite with no barrier, which may be too easy, the precursor alone first goes on depositing at 400 °C in rev-vdW-DF2. Only bare C atoms and chains become graphite, so any other fragments can jam the face, and delay that by over 100 K."}, {"member": "MoF5", "note": "None up to 923 K in rev-vdW-DF2 and RPBE. MoF4 leaves as fast as its vapour pressure in the model allows at 100 °C in rev-vdW-DF2; 175 to 225 °C in r²SCAN+rVV10; 150 to 175 °C in optB88-vdW. That rate is an upper bound, and the pressure can be several powers of ten off, so any etching, onset or end of growth there is unsure.", "r²SCAN+rVV10": 448.0, "optB88-vdW": 423.0}, {"member": "MoF6", "note": "None up to 923 K in rev-vdW-DF2, r²SCAN+rVV10, optB88-vdW and RPBE."}, {"member": "MoH2(EtCp)2", "note": "No temperature can be given in rev-vdW-DF2, r²SCAN+rVV10 and optB88-vdW. As the precursor lands, a ligand already lets go of much of its hold on the metal, so its binding includes that, and its first barriers aren't those of the whole molecule. Whether a search finds such a form is partly chance, and can make similar precursors' binding differ by over 2 eV. The precursor's carbon has no sink in the model's main runs, so any that stays shuts the face, and limits the growth by assumption. A lack of deposition by the precursor alone, or a window's upper end, is therefore no sign that it's stable. In the other limit, if its carbon can also become graphite with no barrier, which may be too easy, the precursor alone first goes on depositing at 200 °C in rev-vdW-DF2. Only bare C atoms and chains become graphite, so any other fragments can jam the face, and delay that by over 100 K.", "RPBE": 398.0}, {"member": "MoH2Cp2", "note": "No temperature can be given in rev-vdW-DF2, r²SCAN+rVV10, optB88-vdW and RPBE. As the precursor lands, a ligand already lets go of much of its hold on the metal, so its binding includes that, and its first barriers aren't those of the whole molecule. Whether a search finds such a form is partly chance, and can make similar precursors' binding differ by over 2 eV. The precursor's carbon has no sink in the model's main runs, so any that stays shuts the face, and limits the growth by assumption. A lack of deposition by the precursor alone, or a window's upper end, is therefore no sign that it's stable. In the other limit, if its carbon can also become graphite with no barrier, which may be too easy, the precursor alone first goes on depositing at 75 °C in rev-vdW-DF2. Only bare C atoms and chains become graphite, so any other fragments can jam the face, and delay that by over 100 K."}, {"member": "MoHCp(CO)3", "note": "No temperature can be given in rev-vdW-DF2, r²SCAN+rVV10 and optB88-vdW. The precursor's carbon has no sink in the model's main runs, so any that stays shuts the face, and limits the growth by assumption. A lack of deposition by the precursor alone, or a window's upper end, is therefore no sign that it's stable. In the other limit, if its carbon can also become graphite with no barrier, which may be too easy, the precursor alone first goes on depositing at 250 °C in rev-vdW-DF2. Only bare C atoms and chains become graphite, so any other fragments can jam the face, and delay that by over 100 K.", "RPBE": 523.0}, {"member": "MoI4", "note": "MoI3 leaves as fast as its vapour pressure in the model allows at 400 to 425 °C in rev-vdW-DF2; 425 to 525 °C in r²SCAN+rVV10; 425 to 450 °C in optB88-vdW. That rate is an upper bound, and the pressure can be several powers of ten off, so any etching, onset or end of growth there is unsure. In rev-vdW-DF2 MoI4's dose is over 10,000 times its vapour pressure at 50 to 75 °C, so it would probably just condense there. The model doesn't let it, so any growth there may be false.", "rev-vdW-DF2": 523.0, "optB88-vdW": 548.0, "RPBE": 448.0}, {"member": "MoO2(acac)2", "note": "No temperature can be given in rev-vdW-DF2, r²SCAN+rVV10, optB88-vdW and RPBE. The precursor's carbon has no sink in the model's main runs, so any that stays shuts the face, and limits the growth by assumption. A lack of deposition by the precursor alone, or a window's upper end, is therefore no sign that it's stable. In the other limit, if its carbon can also become graphite with no barrier, which may be too easy, the precursor alone first goes on depositing at 625 °C in rev-vdW-DF2. Only bare C atoms and chains become graphite, so any other fragments can jam the face, and delay that by over 100 K. Near or below the simulated amounts of O*, DFT's layers rebuild the face or react, so their saturation is unsure, and a real face may go on reacting."}, {"member": "MoO2Br2", "note": "None up to 923 K in rev-vdW-DF2, r²SCAN+rVV10, optB88-vdW and RPBE. Near or below the simulated amounts of O*, DFT's layers rebuild the face or react, so their saturation is unsure, and a real face may go on reacting."}, {"member": "MoO2Cl2", "note": "None up to 923 K in rev-vdW-DF2, r²SCAN+rVV10, optB88-vdW and RPBE. Near or below the simulated amounts of O*, DFT's layers rebuild the face or react, so their saturation is unsure, and a real face may go on reacting."}, {"member": "MoO2F2", "note": "None up to 923 K in rev-vdW-DF2, r²SCAN+rVV10, optB88-vdW and RPBE. Near or below the simulated amounts of O*, DFT's layers rebuild the face or react, so their saturation is unsure, and a real face may go on reacting."}, {"member": "MoO2I2", "note": "None up to 923 K in rev-vdW-DF2, r²SCAN+rVV10, optB88-vdW and RPBE. In rev-vdW-DF2 MoO2I2's dose is over 10,000 times its vapour pressure at 50 to 75 °C, so it would probably just condense there. The model doesn't let it, so any growth there may be false. Near or below the simulated amounts of O*, DFT's layers rebuild the face or react, so their saturation is unsure, and a real face may go on reacting."}, {"member": "MoOCl3", "note": "None up to 923 K in r²SCAN+rVV10, optB88-vdW and RPBE. MoCl3 or MoCl4 or MoOCl2 leaves as fast as its vapour pressure in the model allows at 50 to 150 and 350 to 375 °C in optB88-vdW. That rate is an upper bound, and the pressure can be several powers of ten off, so any etching, onset or end of growth there is unsure. Near or below the simulated amounts of O*, DFT's layers rebuild the face or react, so their saturation is unsure, and a real face may go on reacting.", "rev-vdW-DF2": 648.0}, {"member": "MoOCl4", "note": "None up to 923 K in rev-vdW-DF2, r²SCAN+rVV10, optB88-vdW and RPBE. Near or below the simulated amounts of O*, DFT's layers rebuild the face or react, so their saturation is unsure, and a real face may go on reacting."}, {"member": "MoOF4", "note": "None up to 923 K in rev-vdW-DF2, r²SCAN+rVV10, optB88-vdW and RPBE. Near or below the simulated amounts of O*, DFT's layers rebuild the face or react, so their saturation is unsure, and a real face may go on reacting."}]}, {"quantity": "the lowest temperature at which one dose of the precursor by itself leaves a C atom a nm² in broken ligands, in K", "methods_and_checks": ["Our own mean-field simulations of thermal ALD on one face of the film, every 25 °C from 50 to 650 °C, with rate constants from plane-wave DFT: rev-vdW-DF2's structures and vibrations, and each functional's single points. Doses are 10 Pa of the precursor for 2 s and 100 Pa of each co-reactant for 10 s. optB88-vdW is close kin to rev-vdW-DF2, and RPBE has no dispersion, which can give a molecule a false barrier to landing. The model has only the film's own surface and buries free carbon only where a quantity says so, so it can miss the decomposition that ends a real window. It assumes that by-products never return, so that an uphill cycle can run, that a dose of Si or B limits itself, and that just one layer of a compound film can react in a cycle, and mixes freely. It also assumes that H and a co-reactant's own species don't crowd the precursor's, though in DFT's layers they do. Many windows rest on that, so a note gives rev-vdW-DF2's value with shared crowding where it differs. Each cycle has its own list of steps, whose choice can change a carbon-bearing precursor's growth hundreds of times, and decide whether there is any. A full layer can jam, since a step's products need their whole size in it, which can give a false lack of growth. Growth can be very sensitive to those sizes: making one residue 7% smaller cut one cycle's a hundredfold, and giving fragments that differ only in H their own sizes, in place of one, moved some onsets by over 200 K, in several functionals alike. Growth counts as the film's where it's near its composition, the precursor doesn't go on depositing with its residues, and no one foreign solid stays favoured, with over one atom a nm² of its foreign elements on the face, through all the doses (in unlimited growth, the precursor's) of the last cycle, or of most of the last ones where they swing. One usually is after some dose, so a real film may be impure. Growth doesn't count as self-limited where a longer dose of the precursor, or of a co-reactant with Al or Zn, was found to raise the deposit steeply, to several layers. All four functionals put every checked deposition from a halide, a carbonyl or RuO4 too far uphill, by about half of its enthalpy's mean size, so a lack of growth, or etching, may be false even where they agree. This model missed our pass mark against published processes (70% of each outcome right, and temperatures within 50 K, better than guessing their median and 75% in order). So did an earlier version, whose cases guided its changes. It ran at its own doses, on flat faces, and is fitted to no case, but wasn't built blind to any. Growth counted, self-limited or not, at any temperature that the paper tried, unless one foreign solid stayed favoured. The figures are rev-vdW-DF2's. Its new cases are too few for a pass. Of 6 processes that grew the metal, it grew it in 3, but all of those are just old cases with one more dose. In 6 that grew an oxide or a nitride, it grew no metal, but nothing else either. For 7 precursors, its temperatures of decomposition were a mean 219 K from the published ones (42% of the absolute temperature; +162 K with its sign), or 120 K (23%; +40 K) if their carbon can become graphite, against 85 K for guessing their median. Many of the published ones are only upper bounds, and one is disputed. On the old cases, which are no test of the changes, it grew the metal in 19 of the 24 that did (RPBE in 4, and rev-vdW-DF2 in 2 if every adsorbate crowds every other), and wrongly in 3 of the 11 that didn't. It was off by 78 K (16%; +58 K) in 18 lowest reported temperatures of growth, against 47 K for guessing, and by 267 K (50%; +255 K) in 8 of decomposition, or 126 K (24%; +37 K) with graphite, against 86 K. Temperatures outside 50 to 650 °C count as those ends, and without graphite 9 of the 15 precursors didn't decompose below 650 °C. Most of the processes that grew the metal burn the ligands of Ru, Rh or Ir, and none confirms the model's growth from a chloride, or of a silicide or an aluminide. The model also missed our pass mark on published processes for Co, Cu, Ni, Pt, W and four nitrides, with no silicide or aluminide among them. They were listed beforehand, but the model was then changed after runs on closely related cycles, and a few weren't calculated. In rev-vdW-DF2 it grew the metal in 13 of 15 that did (7 if every adsorbate crowds every other, and 4 in RPBE), though two of those were only a Cu precursor's own decomposition. The count stayed at 13 until more of nitrogen's steps were added, which made it 14, but that came after these results had been seen, so the gain is no test. It grew the metal in just 2 of 12 more that had been set aside as poorer tests. It grew a conducting nitride in 2 of 10 that did, and only from 450 °C. Of 28 that gave an oxide, another nitride or nothing, it wrongly grew the conductor in 11 (4 with that crowding), and nothing in 14. With O₂ or O₃ as the only co-reactant, all 12 processes of Co, Cu, Ni and W really gave oxides, but it gave the metal in 7. It was off by a mean 122 K (23% of the absolute temperature; +89 K with its sign) in 11 lowest reported temperatures of growth, most of all on the nitrides, against 79 K for guessing their median. In 11 temperatures of decomposition, many only bounds and none on Cu or Ni, it was off by 264 K (51%; +264 K), or 135 K (26%; +84 K) with graphite, against 66 K. Those figures count as 650 °C the 2 that didn't grow below that, and the 7 that didn't decompose (1 with graphite)."], "members": [{"member": "Mo((CH3)3CN)2(N(CH3)2)2", "note": "None up to 923 K in RPBE. Perhaps lower in rev-vdW-DF2, r²SCAN+rVV10 and optB88-vdW. The precursor's carbon has no sink in the model's main runs, so any that stays shuts the face, and limits the growth by assumption. A lack of deposition by the precursor alone, or a window's upper end, is therefore no sign that it's stable. In the other limit, if its carbon can also become graphite with no barrier, which may be too easy, the precursor alone first goes on depositing at 550 °C in rev-vdW-DF2. Only bare C atoms and chains become graphite, so any other fragments can jam the face, and delay that by over 100 K. Near or below the simulated amounts of C*, CN* and N*, DFT's layers rebuild the face or react, so their saturation is unsure, and a real face may go on reacting."}, {"member": "Mo((CH3)3CN)2Cl2", "note": "Perhaps lower in rev-vdW-DF2, r²SCAN+rVV10, optB88-vdW and RPBE. The precursor's carbon has no sink in the model's main runs, so any that stays shuts the face, and limits the growth by assumption. A lack of deposition by the precursor alone, or a window's upper end, is therefore no sign that it's stable. In the other limit, if its carbon can also become graphite with no barrier, which may be too easy, the precursor alone first goes on depositing at 625 °C in rev-vdW-DF2. Only bare C atoms and chains become graphite, so any other fragments can jam the face, and delay that by over 100 K. Near or below the simulated amounts of N*, DFT's layers rebuild the face or react, so their saturation is unsure, and a real face may go on reacting."}, {"member": "Mo(C6H6)(CO)3", "note": "The precursor's carbon has no sink in the model's main runs, so any that stays shuts the face, and limits the growth by assumption. A lack of deposition by the precursor alone, or a window's upper end, is therefore no sign that it's stable. In the other limit, if its carbon can also become graphite with no barrier, which may be too easy, the precursor alone first goes on depositing at 225 °C in rev-vdW-DF2. Only bare C atoms and chains become graphite, so any other fragments can jam the face, and delay that by over 100 K.", "rev-vdW-DF2": 473.0, "r²SCAN+rVV10": 498.0, "optB88-vdW": 473.0, "RPBE": 373.0}, {"member": "Mo(C6H6)2", "note": "Perhaps lower in rev-vdW-DF2, r²SCAN+rVV10, optB88-vdW and RPBE. The precursor's carbon has no sink in the model's main runs, so any that stays shuts the face, and limits the growth by assumption. A lack of deposition by the precursor alone, or a window's upper end, is therefore no sign that it's stable. In the other limit, if its carbon can also become graphite with no barrier, which may be too easy, the precursor alone first goes on depositing at 150 °C in rev-vdW-DF2. Only bare C atoms and chains become graphite, so any other fragments can jam the face, and delay that by over 100 K."}, {"member": "Mo(CH2CHCH2)4", "note": "Perhaps lower in rev-vdW-DF2, r²SCAN+rVV10, optB88-vdW and RPBE. As the precursor lands, a ligand already lets go of much of its hold on the metal, so its binding includes that, and its first barriers aren't those of the whole molecule. Whether a search finds such a form is partly chance, and can make similar precursors' binding differ by over 2 eV. The precursor's carbon has no sink in the model's main runs, so any that stays shuts the face, and limits the growth by assumption. A lack of deposition by the precursor alone, or a window's upper end, is therefore no sign that it's stable. In the other limit, if its carbon can also become graphite with no barrier, which may be too easy, the precursor alone first goes on depositing at 225 °C in rev-vdW-DF2. Only bare C atoms and chains become graphite, so any other fragments can jam the face, and delay that by over 100 K."}, {"member": "Mo(CH2CHCH2)Cp(CO)2", "note": "Perhaps lower in rev-vdW-DF2, r²SCAN+rVV10, optB88-vdW and RPBE. As the precursor lands, a ligand already lets go of much of its hold on the metal, so its binding includes that, and its first barriers aren't those of the whole molecule. Whether a search finds such a form is partly chance, and can make similar precursors' binding differ by over 2 eV. The precursor's carbon has no sink in the model's main runs, so any that stays shuts the face, and limits the growth by assumption. A lack of deposition by the precursor alone, or a window's upper end, is therefore no sign that it's stable. In the other limit, if its carbon can also become graphite with no barrier, which may be too easy, the precursor alone first goes on depositing at 525 °C in rev-vdW-DF2. Only bare C atoms and chains become graphite, so any other fragments can jam the face, and delay that by over 100 K."}, {"member": "Mo(CH2CHCHCH2)3", "note": "Perhaps lower in rev-vdW-DF2, r²SCAN+rVV10, optB88-vdW and RPBE. As the precursor lands, a ligand already lets go of much of its hold on the metal, so its binding includes that, and its first barriers aren't those of the whole molecule. Whether a search finds such a form is partly chance, and can make similar precursors' binding differ by over 2 eV. The precursor's carbon has no sink in the model's main runs, so any that stays shuts the face, and limits the growth by assumption. A lack of deposition by the precursor alone, or a window's upper end, is therefore no sign that it's stable. In the other limit, if its carbon can also become graphite with no barrier, which may be too easy, the precursor alone first goes on depositing at 125 °C in rev-vdW-DF2. Only bare C atoms and chains become graphite, so any other fragments can jam the face, and delay that by over 100 K."}, {"member": "Mo(CO)6", "note": "The precursor's carbon has no sink in the model's main runs, so any that stays shuts the face, and limits the growth by assumption. A lack of deposition by the precursor alone, or a window's upper end, is therefore no sign that it's stable. In the other limit, if its carbon can also become graphite with no barrier, which may be too easy, the precursor alone first goes on depositing at 125 °C in rev-vdW-DF2. Only bare C atoms and chains become graphite, so any other fragments can jam the face, and delay that by over 100 K. Near or below the simulated amounts of O*, DFT's layers rebuild the face or react, so their saturation is unsure, and a real face may go on reacting.", "rev-vdW-DF2": 473.0, "r²SCAN+rVV10": 523.0, "optB88-vdW": 448.0, "RPBE": 398.0}, {"member": "Mo(N(CH3)2)4", "note": "Perhaps lower in rev-vdW-DF2, r²SCAN+rVV10, optB88-vdW and RPBE. The precursor's carbon has no sink in the model's main runs, so any that stays shuts the face, and limits the growth by assumption. A lack of deposition by the precursor alone, or a window's upper end, is therefore no sign that it's stable. In the other limit, if its carbon can also become graphite with no barrier, which may be too easy, the precursor alone first goes on depositing at 525 °C in rev-vdW-DF2. Only bare C atoms and chains become graphite, so any other fragments can jam the face, and delay that by over 100 K. Near or below the simulated amounts of C*, CN*, NH* and N*, DFT's layers rebuild the face or react, so their saturation is unsure, and a real face may go on reacting."}, {"member": "Mo(PhEt)2", "note": "None up to 923 K in RPBE. Perhaps lower in rev-vdW-DF2, r²SCAN+rVV10 and optB88-vdW. The precursor's carbon has no sink in the model's main runs, so any that stays shuts the face, and limits the growth by assumption. A lack of deposition by the precursor alone, or a window's upper end, is therefore no sign that it's stable. In the other limit, if its carbon can also become graphite with no barrier, which may be too easy, the precursor alone first goes on depositing at 200 °C in rev-vdW-DF2. Only bare C atoms and chains become graphite, so any other fragments can jam the face, and delay that by over 100 K."}, {"member": "Mo(PhMe)2", "note": "None up to 923 K in RPBE. Perhaps lower in rev-vdW-DF2, r²SCAN+rVV10 and optB88-vdW. The precursor's carbon has no sink in the model's main runs, so any that stays shuts the face, and limits the growth by assumption. A lack of deposition by the precursor alone, or a window's upper end, is therefore no sign that it's stable. In the other limit, if its carbon can also become graphite with no barrier, which may be too easy, the precursor alone first goes on depositing at 100 °C in rev-vdW-DF2. Only bare C atoms and chains become graphite, so any other fragments can jam the face, and delay that by over 100 K."}, {"member": "Mo(acac)3", "note": "Perhaps lower in RPBE. With shared crowding, 373 K. As the precursor lands, a ligand already lets go of much of its hold on the metal, so its binding includes that, and its first barriers aren't those of the whole molecule. Whether a search finds such a form is partly chance, and can make similar precursors' binding differ by over 2 eV. The precursor's carbon has no sink in the model's main runs, so any that stays shuts the face, and limits the growth by assumption. A lack of deposition by the precursor alone, or a window's upper end, is therefore no sign that it's stable. In the other limit, if its carbon can also become graphite with no barrier, which may be too easy, the precursor alone first goes on depositing at 625 °C in rev-vdW-DF2. Only bare C atoms and chains become graphite, so any other fragments can jam the face, and delay that by over 100 K.", "rev-vdW-DF2": 348.0, "r²SCAN+rVV10": 423.0, "optB88-vdW": 348.0}, {"member": "MoCp(CO)2(NO)", "note": "With shared crowding, 698 K. The precursor's carbon has no sink in the model's main runs, so any that stays shuts the face, and limits the growth by assumption. A lack of deposition by the precursor alone, or a window's upper end, is therefore no sign that it's stable. In the other limit, if its carbon can also become graphite with no barrier, which may be too easy, the precursor alone first goes on depositing at 575 °C in rev-vdW-DF2. Only bare C atoms and chains become graphite, so any other fragments can jam the face, and delay that by over 100 K. Near or below the simulated amounts of NH*, N* and O*, DFT's layers rebuild the face or react, so their saturation is unsure, and a real face may go on reacting.", "rev-vdW-DF2": 673.0, "r²SCAN+rVV10": 723.0, "optB88-vdW": 698.0, "RPBE": 648.0}, {"member": "MoCp2Cl2", "note": "Perhaps lower in rev-vdW-DF2, r²SCAN+rVV10, optB88-vdW and RPBE. As the precursor lands, a ligand already lets go of much of its hold on the metal, so its binding includes that, and its first barriers aren't those of the whole molecule. Whether a search finds such a form is partly chance, and can make similar precursors' binding differ by over 2 eV. The precursor's carbon has no sink in the model's main runs, so any that stays shuts the face, and limits the growth by assumption. A lack of deposition by the precursor alone, or a window's upper end, is therefore no sign that it's stable. In the other limit, if its carbon can also become graphite with no barrier, which may be too easy, the precursor alone first goes on depositing at 400 °C in rev-vdW-DF2. Only bare C atoms and chains become graphite, so any other fragments can jam the face, and delay that by over 100 K."}, {"member": "MoH2(EtCp)2", "note": "Perhaps lower in rev-vdW-DF2, r²SCAN+rVV10, optB88-vdW and RPBE. As the precursor lands, a ligand already lets go of much of its hold on the metal, so its binding includes that, and its first barriers aren't those of the whole molecule. Whether a search finds such a form is partly chance, and can make similar precursors' binding differ by over 2 eV. The precursor's carbon has no sink in the model's main runs, so any that stays shuts the face, and limits the growth by assumption. A lack of deposition by the precursor alone, or a window's upper end, is therefore no sign that it's stable. In the other limit, if its carbon can also become graphite with no barrier, which may be too easy, the precursor alone first goes on depositing at 200 °C in rev-vdW-DF2. Only bare C atoms and chains become graphite, so any other fragments can jam the face, and delay that by over 100 K."}, {"member": "MoH2Cp2", "note": "Perhaps lower in rev-vdW-DF2, r²SCAN+rVV10, optB88-vdW and RPBE. As the precursor lands, a ligand already lets go of much of its hold on the metal, so its binding includes that, and its first barriers aren't those of the whole molecule. Whether a search finds such a form is partly chance, and can make similar precursors' binding differ by over 2 eV. The precursor's carbon has no sink in the model's main runs, so any that stays shuts the face, and limits the growth by assumption. A lack of deposition by the precursor alone, or a window's upper end, is therefore no sign that it's stable. In the other limit, if its carbon can also become graphite with no barrier, which may be too easy, the precursor alone first goes on depositing at 75 °C in rev-vdW-DF2. Only bare C atoms and chains become graphite, so any other fragments can jam the face, and delay that by over 100 K."}, {"member": "MoHCp(CO)3", "note": "With shared crowding, 473 K. The precursor's carbon has no sink in the model's main runs, so any that stays shuts the face, and limits the growth by assumption. A lack of deposition by the precursor alone, or a window's upper end, is therefore no sign that it's stable. In the other limit, if its carbon can also become graphite with no barrier, which may be too easy, the precursor alone first goes on depositing at 250 °C in rev-vdW-DF2. Only bare C atoms and chains become graphite, so any other fragments can jam the face, and delay that by over 100 K.", "rev-vdW-DF2": 523.0, "r²SCAN+rVV10": 548.0, "optB88-vdW": 498.0, "RPBE": 448.0}, {"member": "MoO2(acac)2", "note": "Perhaps lower in rev-vdW-DF2, r²SCAN+rVV10, optB88-vdW and RPBE. The precursor's carbon has no sink in the model's main runs, so any that stays shuts the face, and limits the growth by assumption. A lack of deposition by the precursor alone, or a window's upper end, is therefore no sign that it's stable. In the other limit, if its carbon can also become graphite with no barrier, which may be too easy, the precursor alone first goes on depositing at 625 °C in rev-vdW-DF2. Only bare C atoms and chains become graphite, so any other fragments can jam the face, and delay that by over 100 K. Near or below the simulated amounts of O*, DFT's layers rebuild the face or react, so their saturation is unsure, and a real face may go on reacting."}]}, {"quantity": "the lowest temperature at which the precursor by itself goes on depositing if its carbon can also become graphite with no barrier, in K", "methods_and_checks": ["Our own mean-field simulations of thermal ALD on one face of the film, every 25 °C from 50 to 650 °C, with rate constants from plane-wave DFT: rev-vdW-DF2's structures and vibrations, and each functional's single points. Doses are 10 Pa of the precursor for 2 s and 100 Pa of each co-reactant for 10 s. optB88-vdW is close kin to rev-vdW-DF2, and RPBE has no dispersion, which can give a molecule a false barrier to landing. The model has only the film's own surface and buries free carbon only where a quantity says so, so it can miss the decomposition that ends a real window. It assumes that by-products never return, so that an uphill cycle can run, that a dose of Si or B limits itself, and that just one layer of a compound film can react in a cycle, and mixes freely. It also assumes that H and a co-reactant's own species don't crowd the precursor's, though in DFT's layers they do. Many windows rest on that, so a note gives rev-vdW-DF2's value with shared crowding where it differs. Each cycle has its own list of steps, whose choice can change a carbon-bearing precursor's growth hundreds of times, and decide whether there is any. A full layer can jam, since a step's products need their whole size in it, which can give a false lack of growth. Growth can be very sensitive to those sizes: making one residue 7% smaller cut one cycle's a hundredfold, and giving fragments that differ only in H their own sizes, in place of one, moved some onsets by over 200 K, in several functionals alike. Growth counts as the film's where it's near its composition, the precursor doesn't go on depositing with its residues, and no one foreign solid stays favoured, with over one atom a nm² of its foreign elements on the face, through all the doses (in unlimited growth, the precursor's) of the last cycle, or of most of the last ones where they swing. One usually is after some dose, so a real film may be impure. Growth doesn't count as self-limited where a longer dose of the precursor, or of a co-reactant with Al or Zn, was found to raise the deposit steeply, to several layers. All four functionals put every checked deposition from a halide, a carbonyl or RuO4 too far uphill, by about half of its enthalpy's mean size, so a lack of growth, or etching, may be false even where they agree. This model missed our pass mark against published processes (70% of each outcome right, and temperatures within 50 K, better than guessing their median and 75% in order). So did an earlier version, whose cases guided its changes. It ran at its own doses, on flat faces, and is fitted to no case, but wasn't built blind to any. Growth counted, self-limited or not, at any temperature that the paper tried, unless one foreign solid stayed favoured. The figures are rev-vdW-DF2's. Its new cases are too few for a pass. Of 6 processes that grew the metal, it grew it in 3, but all of those are just old cases with one more dose. In 6 that grew an oxide or a nitride, it grew no metal, but nothing else either. For 7 precursors, its temperatures of decomposition were a mean 219 K from the published ones (42% of the absolute temperature; +162 K with its sign), or 120 K (23%; +40 K) if their carbon can become graphite, against 85 K for guessing their median. Many of the published ones are only upper bounds, and one is disputed. On the old cases, which are no test of the changes, it grew the metal in 19 of the 24 that did (RPBE in 4, and rev-vdW-DF2 in 2 if every adsorbate crowds every other), and wrongly in 3 of the 11 that didn't. It was off by 78 K (16%; +58 K) in 18 lowest reported temperatures of growth, against 47 K for guessing, and by 267 K (50%; +255 K) in 8 of decomposition, or 126 K (24%; +37 K) with graphite, against 86 K. Temperatures outside 50 to 650 °C count as those ends, and without graphite 9 of the 15 precursors didn't decompose below 650 °C. Most of the processes that grew the metal burn the ligands of Ru, Rh or Ir, and none confirms the model's growth from a chloride, or of a silicide or an aluminide. The model also missed our pass mark on published processes for Co, Cu, Ni, Pt, W and four nitrides, with no silicide or aluminide among them. They were listed beforehand, but the model was then changed after runs on closely related cycles, and a few weren't calculated. In rev-vdW-DF2 it grew the metal in 13 of 15 that did (7 if every adsorbate crowds every other, and 4 in RPBE), though two of those were only a Cu precursor's own decomposition. The count stayed at 13 until more of nitrogen's steps were added, which made it 14, but that came after these results had been seen, so the gain is no test. It grew the metal in just 2 of 12 more that had been set aside as poorer tests. It grew a conducting nitride in 2 of 10 that did, and only from 450 °C. Of 28 that gave an oxide, another nitride or nothing, it wrongly grew the conductor in 11 (4 with that crowding), and nothing in 14. With O₂ or O₃ as the only co-reactant, all 12 processes of Co, Cu, Ni and W really gave oxides, but it gave the metal in 7. It was off by a mean 122 K (23% of the absolute temperature; +89 K with its sign) in 11 lowest reported temperatures of growth, most of all on the nitrides, against 79 K for guessing their median. In 11 temperatures of decomposition, many only bounds and none on Cu or Ni, it was off by 264 K (51%; +264 K), or 135 K (26%; +84 K) with graphite, against 66 K. Those figures count as 650 °C the 2 that didn't grow below that, and the 7 that didn't decompose (1 with graphite)."], "members": [{"member": "Mo((CH3)3CN)2(N(CH3)2)2", "note": "No temperature can be given in RPBE. The precursor's carbon has no sink in the model's main runs, so any that stays shuts the face, and limits the growth by assumption. A lack of deposition by the precursor alone, or a window's upper end, is therefore no sign that it's stable. In the other limit, if its carbon can also become graphite with no barrier, which may be too easy, the precursor alone first goes on depositing at 550 °C in rev-vdW-DF2. Only bare C atoms and chains become graphite, so any other fragments can jam the face, and delay that by over 100 K. Near or below the simulated amounts of C*, CN* and N*, DFT's layers rebuild the face or react, so their saturation is unsure, and a real face may go on reacting.", "rev-vdW-DF2": 823.0, "r²SCAN+rVV10": 873.0, "optB88-vdW": 823.0}, {"member": "Mo((CH3)3CN)2Cl2", "note": "No temperature can be given in RPBE. With shared crowding, none. The precursor's carbon has no sink in the model's main runs, so any that stays shuts the face, and limits the growth by assumption. A lack of deposition by the precursor alone, or a window's upper end, is therefore no sign that it's stable. In the other limit, if its carbon can also become graphite with no barrier, which may be too easy, the precursor alone first goes on depositing at 625 °C in rev-vdW-DF2. Only bare C atoms and chains become graphite, so any other fragments can jam the face, and delay that by over 100 K. Near or below the simulated amounts of N*, DFT's layers rebuild the face or react, so their saturation is unsure, and a real face may go on reacting.", "rev-vdW-DF2": 898.0, "r²SCAN+rVV10": 873.0, "optB88-vdW": 898.0}, {"member": "Mo(C6H6)(CO)3", "note": "The precursor's carbon has no sink in the model's main runs, so any that stays shuts the face, and limits the growth by assumption. A lack of deposition by the precursor alone, or a window's upper end, is therefore no sign that it's stable. In the other limit, if its carbon can also become graphite with no barrier, which may be too easy, the precursor alone first goes on depositing at 225 °C in rev-vdW-DF2. Only bare C atoms and chains become graphite, so any other fragments can jam the face, and delay that by over 100 K.", "rev-vdW-DF2": 498.0, "r²SCAN+rVV10": 523.0, "optB88-vdW": 498.0, "RPBE": 373.0}, {"member": "Mo(C6H6)2", "note": "Perhaps lower in RPBE. The precursor's carbon has no sink in the model's main runs, so any that stays shuts the face, and limits the growth by assumption. A lack of deposition by the precursor alone, or a window's upper end, is therefore no sign that it's stable. In the other limit, if its carbon can also become graphite with no barrier, which may be too easy, the precursor alone first goes on depositing at 150 °C in rev-vdW-DF2. Only bare C atoms and chains become graphite, so any other fragments can jam the face, and delay that by over 100 K.", "rev-vdW-DF2": 423.0, "r²SCAN+rVV10": 423.0, "optB88-vdW": 423.0}, {"member": "Mo(CH2CHCH2)4", "note": "As the precursor lands, a ligand already lets go of much of its hold on the metal, so its binding includes that, and its first barriers aren't those of the whole molecule. Whether a search finds such a form is partly chance, and can make similar precursors' binding differ by over 2 eV. The precursor's carbon has no sink in the model's main runs, so any that stays shuts the face, and limits the growth by assumption. A lack of deposition by the precursor alone, or a window's upper end, is therefore no sign that it's stable. In the other limit, if its carbon can also become graphite with no barrier, which may be too easy, the precursor alone first goes on depositing at 225 °C in rev-vdW-DF2. Only bare C atoms and chains become graphite, so any other fragments can jam the face, and delay that by over 100 K.", "rev-vdW-DF2": 498.0, "r²SCAN+rVV10": 523.0, "optB88-vdW": 448.0, "RPBE": 448.0}, {"member": "Mo(CH2CHCH2)Cp(CO)2", "note": "With shared crowding, 748 K. As the precursor lands, a ligand already lets go of much of its hold on the metal, so its binding includes that, and its first barriers aren't those of the whole molecule. Whether a search finds such a form is partly chance, and can make similar precursors' binding differ by over 2 eV. The precursor's carbon has no sink in the model's main runs, so any that stays shuts the face, and limits the growth by assumption. A lack of deposition by the precursor alone, or a window's upper end, is therefore no sign that it's stable. In the other limit, if its carbon can also become graphite with no barrier, which may be too easy, the precursor alone first goes on depositing at 525 °C in rev-vdW-DF2. Only bare C atoms and chains become graphite, so any other fragments can jam the face, and delay that by over 100 K.", "rev-vdW-DF2": 798.0, "r²SCAN+rVV10": 873.0, "optB88-vdW": 823.0}, {"member": "Mo(CH2CHCHCH2)3", "note": "As the precursor lands, a ligand already lets go of much of its hold on the metal, so its binding includes that, and its first barriers aren't those of the whole molecule. Whether a search finds such a form is partly chance, and can make similar precursors' binding differ by over 2 eV. The precursor's carbon has no sink in the model's main runs, so any that stays shuts the face, and limits the growth by assumption. A lack of deposition by the precursor alone, or a window's upper end, is therefore no sign that it's stable. In the other limit, if its carbon can also become graphite with no barrier, which may be too easy, the precursor alone first goes on depositing at 125 °C in rev-vdW-DF2. Only bare C atoms and chains become graphite, so any other fragments can jam the face, and delay that by over 100 K.", "rev-vdW-DF2": 398.0, "r²SCAN+rVV10": 423.0, "optB88-vdW": 348.0, "RPBE": 348.0}, {"member": "Mo(CO)6", "note": "Perhaps lower in RPBE. The precursor's carbon has no sink in the model's main runs, so any that stays shuts the face, and limits the growth by assumption. A lack of deposition by the precursor alone, or a window's upper end, is therefore no sign that it's stable. In the other limit, if its carbon can also become graphite with no barrier, which may be too easy, the precursor alone first goes on depositing at 125 °C in rev-vdW-DF2. Only bare C atoms and chains become graphite, so any other fragments can jam the face, and delay that by over 100 K. Near or below the simulated amounts of O*, DFT's layers rebuild the face or react, so their saturation is unsure, and a real face may go on reacting.", "rev-vdW-DF2": 398.0, "r²SCAN+rVV10": 423.0, "optB88-vdW": 398.0}, {"member": "Mo(N(CH3)2)4", "note": "No temperature can be given in RPBE. The precursor's carbon has no sink in the model's main runs, so any that stays shuts the face, and limits the growth by assumption. A lack of deposition by the precursor alone, or a window's upper end, is therefore no sign that it's stable. In the other limit, if its carbon can also become graphite with no barrier, which may be too easy, the precursor alone first goes on depositing at 525 °C in rev-vdW-DF2. Only bare C atoms and chains become graphite, so any other fragments can jam the face, and delay that by over 100 K. Near or below the simulated amounts of C*, CN*, NH* and N*, DFT's layers rebuild the face or react, so their saturation is unsure, and a real face may go on reacting.", "rev-vdW-DF2": 798.0, "r²SCAN+rVV10": 848.0, "optB88-vdW": 798.0}, {"member": "Mo(PhEt)2", "note": "No temperature can be given in RPBE. The precursor's carbon has no sink in the model's main runs, so any that stays shuts the face, and limits the growth by assumption. A lack of deposition by the precursor alone, or a window's upper end, is therefore no sign that it's stable. In the other limit, if its carbon can also become graphite with no barrier, which may be too easy, the precursor alone first goes on depositing at 200 °C in rev-vdW-DF2. Only bare C atoms and chains become graphite, so any other fragments can jam the face, and delay that by over 100 K.", "rev-vdW-DF2": 473.0, "r²SCAN+rVV10": 523.0, "optB88-vdW": 473.0}, {"member": "Mo(PhMe)2", "note": "No temperature can be given in RPBE. The precursor's carbon has no sink in the model's main runs, so any that stays shuts the face, and limits the growth by assumption. A lack of deposition by the precursor alone, or a window's upper end, is therefore no sign that it's stable. In the other limit, if its carbon can also become graphite with no barrier, which may be too easy, the precursor alone first goes on depositing at 100 °C in rev-vdW-DF2. Only bare C atoms and chains become graphite, so any other fragments can jam the face, and delay that by over 100 K.", "rev-vdW-DF2": 373.0, "r²SCAN+rVV10": 373.0, "optB88-vdW": 373.0}, {"member": "Mo(acac)3", "note": "No temperature can be given in r²SCAN+rVV10 and RPBE. As the precursor lands, a ligand already lets go of much of its hold on the metal, so its binding includes that, and its first barriers aren't those of the whole molecule. Whether a search finds such a form is partly chance, and can make similar precursors' binding differ by over 2 eV. The precursor's carbon has no sink in the model's main runs, so any that stays shuts the face, and limits the growth by assumption. A lack of deposition by the precursor alone, or a window's upper end, is therefore no sign that it's stable. In the other limit, if its carbon can also become graphite with no barrier, which may be too easy, the precursor alone first goes on depositing at 625 °C in rev-vdW-DF2. Only bare C atoms and chains become graphite, so any other fragments can jam the face, and delay that by over 100 K.", "rev-vdW-DF2": 898.0, "optB88-vdW": 898.0}, {"member": "MoCp(CO)2(NO)", "note": "The precursor's carbon has no sink in the model's main runs, so any that stays shuts the face, and limits the growth by assumption. A lack of deposition by the precursor alone, or a window's upper end, is therefore no sign that it's stable. In the other limit, if its carbon can also become graphite with no barrier, which may be too easy, the precursor alone first goes on depositing at 575 °C in rev-vdW-DF2. Only bare C atoms and chains become graphite, so any other fragments can jam the face, and delay that by over 100 K. Near or below the simulated amounts of NH*, N* and O*, DFT's layers rebuild the face or react, so their saturation is unsure, and a real face may go on reacting.", "rev-vdW-DF2": 848.0, "r²SCAN+rVV10": 923.0, "optB88-vdW": 823.0, "RPBE": 873.0}, {"member": "MoCp2Cl2", "note": "As the precursor lands, a ligand already lets go of much of its hold on the metal, so its binding includes that, and its first barriers aren't those of the whole molecule. Whether a search finds such a form is partly chance, and can make similar precursors' binding differ by over 2 eV. The precursor's carbon has no sink in the model's main runs, so any that stays shuts the face, and limits the growth by assumption. A lack of deposition by the precursor alone, or a window's upper end, is therefore no sign that it's stable. In the other limit, if its carbon can also become graphite with no barrier, which may be too easy, the precursor alone first goes on depositing at 400 °C in rev-vdW-DF2. Only bare C atoms and chains become graphite, so any other fragments can jam the face, and delay that by over 100 K.", "rev-vdW-DF2": 673.0, "r²SCAN+rVV10": 548.0, "optB88-vdW": 673.0, "RPBE": 698.0}, {"member": "MoH2(EtCp)2", "note": "As the precursor lands, a ligand already lets go of much of its hold on the metal, so its binding includes that, and its first barriers aren't those of the whole molecule. Whether a search finds such a form is partly chance, and can make similar precursors' binding differ by over 2 eV. The precursor's carbon has no sink in the model's main runs, so any that stays shuts the face, and limits the growth by assumption. A lack of deposition by the precursor alone, or a window's upper end, is therefore no sign that it's stable. In the other limit, if its carbon can also become graphite with no barrier, which may be too easy, the precursor alone first goes on depositing at 200 °C in rev-vdW-DF2. Only bare C atoms and chains become graphite, so any other fragments can jam the face, and delay that by over 100 K.", "rev-vdW-DF2": 473.0, "r²SCAN+rVV10": 498.0, "optB88-vdW": 473.0, "RPBE": 423.0}, {"member": "MoH2Cp2", "note": "With shared crowding, 473 K. As the precursor lands, a ligand already lets go of much of its hold on the metal, so its binding includes that, and its first barriers aren't those of the whole molecule. Whether a search finds such a form is partly chance, and can make similar precursors' binding differ by over 2 eV. The precursor's carbon has no sink in the model's main runs, so any that stays shuts the face, and limits the growth by assumption. A lack of deposition by the precursor alone, or a window's upper end, is therefore no sign that it's stable. In the other limit, if its carbon can also become graphite with no barrier, which may be too easy, the precursor alone first goes on depositing at 75 °C in rev-vdW-DF2. Only bare C atoms and chains become graphite, so any other fragments can jam the face, and delay that by over 100 K.", "rev-vdW-DF2": 348.0, "r²SCAN+rVV10": 373.0, "optB88-vdW": 448.0, "RPBE": 373.0}, {"member": "MoHCp(CO)3", "note": "With shared crowding, 473 K. The precursor's carbon has no sink in the model's main runs, so any that stays shuts the face, and limits the growth by assumption. A lack of deposition by the precursor alone, or a window's upper end, is therefore no sign that it's stable. In the other limit, if its carbon can also become graphite with no barrier, which may be too easy, the precursor alone first goes on depositing at 250 °C in rev-vdW-DF2. Only bare C atoms and chains become graphite, so any other fragments can jam the face, and delay that by over 100 K.", "rev-vdW-DF2": 523.0, "r²SCAN+rVV10": 548.0, "optB88-vdW": 498.0, "RPBE": 423.0}, {"member": "MoO2(acac)2", "note": "No temperature can be given in r²SCAN+rVV10 and RPBE. The precursor's carbon has no sink in the model's main runs, so any that stays shuts the face, and limits the growth by assumption. A lack of deposition by the precursor alone, or a window's upper end, is therefore no sign that it's stable. In the other limit, if its carbon can also become graphite with no barrier, which may be too easy, the precursor alone first goes on depositing at 625 °C in rev-vdW-DF2. Only bare C atoms and chains become graphite, so any other fragments can jam the face, and delay that by over 100 K. Near or below the simulated amounts of O*, DFT's layers rebuild the face or react, so their saturation is unsure, and a real face may go on reacting.", "rev-vdW-DF2": 898.0, "optB88-vdW": 898.0}]}, {"quantity": "the width of the film's window of self-limited growth up to 400 °C, in K (25 for each temperature in it)", "methods_and_checks": ["Our own mean-field simulations of thermal ALD on one face of the film, every 25 °C from 50 to 650 °C, with rate constants from plane-wave DFT: rev-vdW-DF2's structures and vibrations, and each functional's single points. Doses are 10 Pa of the precursor for 2 s and 100 Pa of each co-reactant for 10 s. optB88-vdW is close kin to rev-vdW-DF2, and RPBE has no dispersion, which can give a molecule a false barrier to landing. The model has only the film's own surface and buries free carbon only where a quantity says so, so it can miss the decomposition that ends a real window. It assumes that by-products never return, so that an uphill cycle can run, that a dose of Si or B limits itself, and that just one layer of a compound film can react in a cycle, and mixes freely. It also assumes that H and a co-reactant's own species don't crowd the precursor's, though in DFT's layers they do. Many windows rest on that, so a note gives rev-vdW-DF2's value with shared crowding where it differs. Each cycle has its own list of steps, whose choice can change a carbon-bearing precursor's growth hundreds of times, and decide whether there is any. A full layer can jam, since a step's products need their whole size in it, which can give a false lack of growth. Growth can be very sensitive to those sizes: making one residue 7% smaller cut one cycle's a hundredfold, and giving fragments that differ only in H their own sizes, in place of one, moved some onsets by over 200 K, in several functionals alike. Growth counts as the film's where it's near its composition, the precursor doesn't go on depositing with its residues, and no one foreign solid stays favoured, with over one atom a nm² of its foreign elements on the face, through all the doses (in unlimited growth, the precursor's) of the last cycle, or of most of the last ones where they swing. One usually is after some dose, so a real film may be impure. Growth doesn't count as self-limited where a longer dose of the precursor, or of a co-reactant with Al or Zn, was found to raise the deposit steeply, to several layers. All four functionals put every checked deposition from a halide, a carbonyl or RuO4 too far uphill, by about half of its enthalpy's mean size, so a lack of growth, or etching, may be false even where they agree. This model missed our pass mark against published processes (70% of each outcome right, and temperatures within 50 K, better than guessing their median and 75% in order). So did an earlier version, whose cases guided its changes. It ran at its own doses, on flat faces, and is fitted to no case, but wasn't built blind to any. Growth counted, self-limited or not, at any temperature that the paper tried, unless one foreign solid stayed favoured. The figures are rev-vdW-DF2's. Its new cases are too few for a pass. Of 6 processes that grew the metal, it grew it in 3, but all of those are just old cases with one more dose. In 6 that grew an oxide or a nitride, it grew no metal, but nothing else either. For 7 precursors, its temperatures of decomposition were a mean 219 K from the published ones (42% of the absolute temperature; +162 K with its sign), or 120 K (23%; +40 K) if their carbon can become graphite, against 85 K for guessing their median. Many of the published ones are only upper bounds, and one is disputed. On the old cases, which are no test of the changes, it grew the metal in 19 of the 24 that did (RPBE in 4, and rev-vdW-DF2 in 2 if every adsorbate crowds every other), and wrongly in 3 of the 11 that didn't. It was off by 78 K (16%; +58 K) in 18 lowest reported temperatures of growth, against 47 K for guessing, and by 267 K (50%; +255 K) in 8 of decomposition, or 126 K (24%; +37 K) with graphite, against 86 K. Temperatures outside 50 to 650 °C count as those ends, and without graphite 9 of the 15 precursors didn't decompose below 650 °C. Most of the processes that grew the metal burn the ligands of Ru, Rh or Ir, and none confirms the model's growth from a chloride, or of a silicide or an aluminide. The model also missed our pass mark on published processes for Co, Cu, Ni, Pt, W and four nitrides, with no silicide or aluminide among them. They were listed beforehand, but the model was then changed after runs on closely related cycles, and a few weren't calculated. In rev-vdW-DF2 it grew the metal in 13 of 15 that did (7 if every adsorbate crowds every other, and 4 in RPBE), though two of those were only a Cu precursor's own decomposition. The count stayed at 13 until more of nitrogen's steps were added, which made it 14, but that came after these results had been seen, so the gain is no test. It grew the metal in just 2 of 12 more that had been set aside as poorer tests. It grew a conducting nitride in 2 of 10 that did, and only from 450 °C. Of 28 that gave an oxide, another nitride or nothing, it wrongly grew the conductor in 11 (4 with that crowding), and nothing in 14. With O₂ or O₃ as the only co-reactant, all 12 processes of Co, Cu, Ni and W really gave oxides, but it gave the metal in 7. It was off by a mean 122 K (23% of the absolute temperature; +89 K with its sign) in 11 lowest reported temperatures of growth, most of all on the nitrides, against 79 K for guessing their median. In 11 temperatures of decomposition, many only bounds and none on Cu or Ni, it was off by 264 K (51%; +264 K), or 135 K (26%; +84 K) with graphite, against 66 K. Those figures count as 650 °C the 2 that didn't grow below that, and the 7 that didn't decompose (1 with graphite)."], "members": [{"member": "Mo((CH3)3CN)2(N(CH3)2)2", "note": "The precursor's carbon has no sink in the model's main runs, so any that stays shuts the face, and limits the growth by assumption. A lack of deposition by the precursor alone, or a window's upper end, is therefore no sign that it's stable. In the other limit, if its carbon can also become graphite with no barrier, which may be too easy, the precursor alone first goes on depositing at 550 °C in rev-vdW-DF2. Only bare C atoms and chains become graphite, so any other fragments can jam the face, and delay that by over 100 K. Near or below the simulated amounts of C*, CN* and N*, DFT's layers rebuild the face or react, so their saturation is unsure, and a real face may go on reacting.", "rev-vdW-DF2": 0.0, "r²SCAN+rVV10": 0.0, "optB88-vdW": 0.0, "RPBE": 0.0}, {"member": "Mo((CH3)3CN)2Cl2", "note": "The precursor's carbon has no sink in the model's main runs, so any that stays shuts the face, and limits the growth by assumption. A lack of deposition by the precursor alone, or a window's upper end, is therefore no sign that it's stable. In the other limit, if its carbon can also become graphite with no barrier, which may be too easy, the precursor alone first goes on depositing at 625 °C in rev-vdW-DF2. Only bare C atoms and chains become graphite, so any other fragments can jam the face, and delay that by over 100 K. Near or below the simulated amounts of N*, DFT's layers rebuild the face or react, so their saturation is unsure, and a real face may go on reacting.", "rev-vdW-DF2": 0.0, "r²SCAN+rVV10": 0.0, "optB88-vdW": 0.0, "RPBE": 0.0}, {"member": "Mo(C6H6)(CO)3", "note": "The precursor's carbon has no sink in the model's main runs, so any that stays shuts the face, and limits the growth by assumption. A lack of deposition by the precursor alone, or a window's upper end, is therefore no sign that it's stable. In the other limit, if its carbon can also become graphite with no barrier, which may be too easy, the precursor alone first goes on depositing at 225 °C in rev-vdW-DF2. Only bare C atoms and chains become graphite, so any other fragments can jam the face, and delay that by over 100 K. Growth counts as self-limited at 500 to 650 °C in rev-vdW-DF2; 575 to 650 °C in r²SCAN+rVV10; 200 to 650 °C in RPBE, though it's unlimited at a lower temperature. Only thresholds tell the two apart, so it may still rise in step with the dose. Growth counts as self-limited at 475 °C in r²SCAN+rVV10, but may not be saturated, since at up to 100 K less the deposit rises steeply with a longer dose. Near or below the simulated amounts of NH* and N*, DFT's layers rebuild the face or react, so their saturation is unsure, and a real face may go on reacting.", "rev-vdW-DF2": 0.0, "r²SCAN+rVV10": 0.0, "optB88-vdW": 0.0, "RPBE": 0.0}, {"member": "Mo(C6H6)2", "note": "The precursor's carbon has no sink in the model's main runs, so any that stays shuts the face, and limits the growth by assumption. A lack of deposition by the precursor alone, or a window's upper end, is therefore no sign that it's stable. In the other limit, if its carbon can also become graphite with no barrier, which may be too easy, the precursor alone first goes on depositing at 150 °C in rev-vdW-DF2. Only bare C atoms and chains become graphite, so any other fragments can jam the face, and delay that by over 100 K. Growth counts as self-limited at 525 to 650 °C in optB88-vdW; 525 to 650 °C in RPBE, though it's unlimited at a lower temperature. Only thresholds tell the two apart, so it may still rise in step with the dose. Near or below the simulated amounts of CN*, NH* and N*, DFT's layers rebuild the face or react, so their saturation is unsure, and a real face may go on reacting.", "rev-vdW-DF2": 0.0, "r²SCAN+rVV10": 0.0, "optB88-vdW": 0.0, "RPBE": 0.0}, {"member": "Mo(CH2CHCH2)4", "note": "As the precursor lands, a ligand already lets go of much of its hold on the metal, so its binding includes that, and its first barriers aren't those of the whole molecule. Whether a search finds such a form is partly chance, and can make similar precursors' binding differ by over 2 eV. The precursor's carbon has no sink in the model's main runs, so any that stays shuts the face, and limits the growth by assumption. A lack of deposition by the precursor alone, or a window's upper end, is therefore no sign that it's stable. In the other limit, if its carbon can also become graphite with no barrier, which may be too easy, the precursor alone first goes on depositing at 225 °C in rev-vdW-DF2. Only bare C atoms and chains become graphite, so any other fragments can jam the face, and delay that by over 100 K. Near or below the simulated amounts of CN*, NH* and N*, DFT's layers rebuild the face or react, so their saturation is unsure, and a real face may go on reacting.", "rev-vdW-DF2": 0.0, "r²SCAN+rVV10": 0.0, "optB88-vdW": 0.0, "RPBE": 0.0}, {"member": "Mo(CH2CHCH2)Cp(CO)2", "note": "As the precursor lands, a ligand already lets go of much of its hold on the metal, so its binding includes that, and its first barriers aren't those of the whole molecule. Whether a search finds such a form is partly chance, and can make similar precursors' binding differ by over 2 eV. The precursor's carbon has no sink in the model's main runs, so any that stays shuts the face, and limits the growth by assumption. A lack of deposition by the precursor alone, or a window's upper end, is therefore no sign that it's stable. In the other limit, if its carbon can also become graphite with no barrier, which may be too easy, the precursor alone first goes on depositing at 525 °C in rev-vdW-DF2. Only bare C atoms and chains become graphite, so any other fragments can jam the face, and delay that by over 100 K. At 400 °C in rev-vdW-DF2 the cycles don't settle, but swing, and their mean is given. Such swings need the model's uniform layer, and may not be real. Near or below the simulated amounts of NH* and N*, DFT's layers rebuild the face or react, so their saturation is unsure, and a real face may go on reacting.", "rev-vdW-DF2": 0.0, "r²SCAN+rVV10": 0.0, "optB88-vdW": 0.0, "RPBE": 0.0}, {"member": "Mo(CH2CHCHCH2)3", "note": "As the precursor lands, a ligand already lets go of much of its hold on the metal, so its binding includes that, and its first barriers aren't those of the whole molecule. Whether a search finds such a form is partly chance, and can make similar precursors' binding differ by over 2 eV. The precursor's carbon has no sink in the model's main runs, so any that stays shuts the face, and limits the growth by assumption. A lack of deposition by the precursor alone, or a window's upper end, is therefore no sign that it's stable. In the other limit, if its carbon can also become graphite with no barrier, which may be too easy, the precursor alone first goes on depositing at 125 °C in rev-vdW-DF2. Only bare C atoms and chains become graphite, so any other fragments can jam the face, and delay that by over 100 K. Near or below the simulated amounts of NH* and N*, DFT's layers rebuild the face or react, so their saturation is unsure, and a real face may go on reacting.", "rev-vdW-DF2": 0.0, "r²SCAN+rVV10": 0.0, "optB88-vdW": 0.0, "RPBE": 0.0}, {"member": "Mo(CO)6", "note": "The precursor's carbon has no sink in the model's main runs, so any that stays shuts the face, and limits the growth by assumption. A lack of deposition by the precursor alone, or a window's upper end, is therefore no sign that it's stable. In the other limit, if its carbon can also become graphite with no barrier, which may be too easy, the precursor alone first goes on depositing at 125 °C in rev-vdW-DF2. Only bare C atoms and chains become graphite, so any other fragments can jam the face, and delay that by over 100 K. Near or below the simulated amounts of NH*, N* and O*, DFT's layers rebuild the face or react, so their saturation is unsure, and a real face may go on reacting.", "rev-vdW-DF2": 0.0, "r²SCAN+rVV10": 0.0, "optB88-vdW": 0.0, "RPBE": 0.0}, {"member": "Mo(N(CH3)2)4", "note": "The precursor's carbon has no sink in the model's main runs, so any that stays shuts the face, and limits the growth by assumption. A lack of deposition by the precursor alone, or a window's upper end, is therefore no sign that it's stable. In the other limit, if its carbon can also become graphite with no barrier, which may be too easy, the precursor alone first goes on depositing at 525 °C in rev-vdW-DF2. Only bare C atoms and chains become graphite, so any other fragments can jam the face, and delay that by over 100 K. Near or below the simulated amounts of C*, CN*, NH* and N*, DFT's layers rebuild the face or react, so their saturation is unsure, and a real face may go on reacting.", "rev-vdW-DF2": 0.0, "r²SCAN+rVV10": 0.0, "optB88-vdW": 0.0, "RPBE": 0.0}, {"member": "Mo(PF3)6", "note": "Near or below the simulated amounts of NH* and N*, DFT's layers rebuild the face or react, so their saturation is unsure, and a real face may go on reacting.", "rev-vdW-DF2": 0.0, "r²SCAN+rVV10": 0.0, "optB88-vdW": 0.0, "RPBE": 0.0}, {"member": "Mo(PhEt)2", "note": "The precursor's carbon has no sink in the model's main runs, so any that stays shuts the face, and limits the growth by assumption. A lack of deposition by the precursor alone, or a window's upper end, is therefore no sign that it's stable. In the other limit, if its carbon can also become graphite with no barrier, which may be too easy, the precursor alone first goes on depositing at 200 °C in rev-vdW-DF2. Only bare C atoms and chains become graphite, so any other fragments can jam the face, and delay that by over 100 K. Near or below the simulated amounts of CN*, NH* and N*, DFT's layers rebuild the face or react, so their saturation is unsure, and a real face may go on reacting.", "rev-vdW-DF2": 0.0, "r²SCAN+rVV10": 0.0, "optB88-vdW": 0.0, "RPBE": 0.0}, {"member": "Mo(PhMe)2", "note": "The precursor's carbon has no sink in the model's main runs, so any that stays shuts the face, and limits the growth by assumption. A lack of deposition by the precursor alone, or a window's upper end, is therefore no sign that it's stable. In the other limit, if its carbon can also become graphite with no barrier, which may be too easy, the precursor alone first goes on depositing at 100 °C in rev-vdW-DF2. Only bare C atoms and chains become graphite, so any other fragments can jam the face, and delay that by over 100 K. Near or below the simulated amounts of CN*, NH* and N*, DFT's layers rebuild the face or react, so their saturation is unsure, and a real face may go on reacting.", "rev-vdW-DF2": 0.0, "r²SCAN+rVV10": 0.0, "optB88-vdW": 0.0, "RPBE": 0.0}, {"member": "Mo(acac)3", "note": "As the precursor lands, a ligand already lets go of much of its hold on the metal, so its binding includes that, and its first barriers aren't those of the whole molecule. Whether a search finds such a form is partly chance, and can make similar precursors' binding differ by over 2 eV. The precursor's carbon has no sink in the model's main runs, so any that stays shuts the face, and limits the growth by assumption. A lack of deposition by the precursor alone, or a window's upper end, is therefore no sign that it's stable. In the other limit, if its carbon can also become graphite with no barrier, which may be too easy, the precursor alone first goes on depositing at 625 °C in rev-vdW-DF2. Only bare C atoms and chains become graphite, so any other fragments can jam the face, and delay that by over 100 K. Near or below the simulated amounts of NH* and N*, DFT's layers rebuild the face or react, so their saturation is unsure, and a real face may go on reacting.", "rev-vdW-DF2": 0.0, "r²SCAN+rVV10": 0.0, "optB88-vdW": 0.0, "RPBE": 0.0}, {"member": "MoBr4", "note": "Up to 400 °C the film is etched as MoBr3 in only some functionals (375 to 400 °C in RPBE), so that may be their error. At 375 °C that gas's vapour pressure is about 1e-4 Pa in rev-vdW-DF2, 1e-6 Pa in r²SCAN+rVV10, 1e-5 Pa in optB88-vdW and 1e7 Pa in RPBE. Near or below the simulated amounts of NH* and N*, DFT's layers rebuild the face or react, so their saturation is unsure, and a real face may go on reacting.", "rev-vdW-DF2": 0.0, "r²SCAN+rVV10": 0.0, "optB88-vdW": 0.0, "RPBE": 0.0}, {"member": "MoCl4", "note": "Up to 400 °C the film is etched as MoCl3 in only some functionals (375 to 400 °C in RPBE), so that may be their error. At 375 °C that gas's vapour pressure is about 1e-4 Pa in rev-vdW-DF2, 1e-5 Pa in r²SCAN+rVV10, 1e-5 Pa in optB88-vdW and 1e8 Pa in RPBE. Near or below the simulated amounts of NH* and N*, DFT's layers rebuild the face or react, so their saturation is unsure, and a real face may go on reacting.", "rev-vdW-DF2": 0.0, "r²SCAN+rVV10": 0.0, "optB88-vdW": 0.0, "RPBE": 0.0}, {"member": "MoCl5", "note": "MoCl4 leaves as fast as its vapour pressure in the model allows at 50 °C in optB88-vdW. That rate is an upper bound, and the pressure can be several powers of ten off, so any etching, onset or end of growth there is unsure. Up to 400 °C the film is etched as MoCl4 in only some functionals (375 to 400 °C in RPBE), so that may be their error. Near or below the simulated amounts of NH* and N*, DFT's layers rebuild the face or react, so their saturation is unsure, and a real face may go on reacting.", "rev-vdW-DF2": 0.0, "r²SCAN+rVV10": 0.0, "optB88-vdW": 0.0, "RPBE": 0.0}, {"member": "MoCp(CO)2(NO)", "note": "The precursor's carbon has no sink in the model's main runs, so any that stays shuts the face, and limits the growth by assumption. A lack of deposition by the precursor alone, or a window's upper end, is therefore no sign that it's stable. In the other limit, if its carbon can also become graphite with no barrier, which may be too easy, the precursor alone first goes on depositing at 575 °C in rev-vdW-DF2. Only bare C atoms and chains become graphite, so any other fragments can jam the face, and delay that by over 100 K. Near or below the simulated amounts of NH*, N* and O*, DFT's layers rebuild the face or react, so their saturation is unsure, and a real face may go on reacting.", "rev-vdW-DF2": 0.0, "r²SCAN+rVV10": 0.0, "optB88-vdW": 0.0, "RPBE": 0.0}, {"member": "MoCp2Cl2", "note": "As the precursor lands, a ligand already lets go of much of its hold on the metal, so its binding includes that, and its first barriers aren't those of the whole molecule. Whether a search finds such a form is partly chance, and can make similar precursors' binding differ by over 2 eV. The precursor's carbon has no sink in the model's main runs, so any that stays shuts the face, and limits the growth by assumption. A lack of deposition by the precursor alone, or a window's upper end, is therefore no sign that it's stable. In the other limit, if its carbon can also become graphite with no barrier, which may be too easy, the precursor alone first goes on depositing at 400 °C in rev-vdW-DF2. Only bare C atoms and chains become graphite, so any other fragments can jam the face, and delay that by over 100 K. Near or below the simulated amounts of NH* and N*, DFT's layers rebuild the face or react, so their saturation is unsure, and a real face may go on reacting.", "rev-vdW-DF2": 0.0, "r²SCAN+rVV10": 0.0, "optB88-vdW": 0.0, "RPBE": 0.0}, {"member": "MoF5", "note": "MoF4 leaves as fast as its vapour pressure in the model allows at 100 °C in rev-vdW-DF2; 175 to 225 °C in r²SCAN+rVV10; 150 to 175 °C in optB88-vdW. That rate is an upper bound, and the pressure can be several powers of ten off, so any etching, onset or end of growth there is unsure. Growth counts as self-limited at 525 to 650 °C in r²SCAN+rVV10; 475 to 650 °C in optB88-vdW, though it's unlimited at a lower temperature. Only thresholds tell the two apart, so it may still rise in step with the dose. Up to 400 °C the film is etched as MoF4 in only some functionals (325 to 400 °C in RPBE), so that may be their error. Near or below the simulated amounts of NH* and N*, DFT's layers rebuild the face or react, so their saturation is unsure, and a real face may go on reacting.", "rev-vdW-DF2": 0.0, "r²SCAN+rVV10": 0.0, "optB88-vdW": 0.0, "RPBE": 0.0}, {"member": "MoF6", "note": "Up to 400 °C the film is etched as MoF4 in only some functionals (325 to 400 °C in RPBE), so that may be their error. Near or below the simulated amounts of NH* and N*, DFT's layers rebuild the face or react, so their saturation is unsure, and a real face may go on reacting.", "rev-vdW-DF2": 0.0, "r²SCAN+rVV10": 0.0, "optB88-vdW": 0.0, "RPBE": 0.0}, {"member": "MoH2(EtCp)2", "note": "As the precursor lands, a ligand already lets go of much of its hold on the metal, so its binding includes that, and its first barriers aren't those of the whole molecule. Whether a search finds such a form is partly chance, and can make similar precursors' binding differ by over 2 eV. The precursor's carbon has no sink in the model's main runs, so any that stays shuts the face, and limits the growth by assumption. A lack of deposition by the precursor alone, or a window's upper end, is therefore no sign that it's stable. In the other limit, if its carbon can also become graphite with no barrier, which may be too easy, the precursor alone first goes on depositing at 200 °C in rev-vdW-DF2. Only bare C atoms and chains become graphite, so any other fragments can jam the face, and delay that by over 100 K. Growth counts as self-limited at 400 to 650 °C in RPBE, though it's unlimited at a lower temperature. Only thresholds tell the two apart, so it may still rise in step with the dose. Near or below the simulated amounts of CN*, NH* and N*, DFT's layers rebuild the face or react, so their saturation is unsure, and a real face may go on reacting.", "rev-vdW-DF2": 0.0, "r²SCAN+rVV10": 0.0, "optB88-vdW": 0.0, "RPBE": 0.0}, {"member": "MoH2Cp2", "note": "As the precursor lands, a ligand already lets go of much of its hold on the metal, so its binding includes that, and its first barriers aren't those of the whole molecule. Whether a search finds such a form is partly chance, and can make similar precursors' binding differ by over 2 eV. The precursor's carbon has no sink in the model's main runs, so any that stays shuts the face, and limits the growth by assumption. A lack of deposition by the precursor alone, or a window's upper end, is therefore no sign that it's stable. In the other limit, if its carbon can also become graphite with no barrier, which may be too easy, the precursor alone first goes on depositing at 75 °C in rev-vdW-DF2. Only bare C atoms and chains become graphite, so any other fragments can jam the face, and delay that by over 100 K. Near or below the simulated amounts of NH* and N*, DFT's layers rebuild the face or react, so their saturation is unsure, and a real face may go on reacting.", "rev-vdW-DF2": 0.0, "r²SCAN+rVV10": 0.0, "optB88-vdW": 0.0, "RPBE": 0.0}, {"member": "MoHCp(CO)3", "note": "The precursor's carbon has no sink in the model's main runs, so any that stays shuts the face, and limits the growth by assumption. A lack of deposition by the precursor alone, or a window's upper end, is therefore no sign that it's stable. In the other limit, if its carbon can also become graphite with no barrier, which may be too easy, the precursor alone first goes on depositing at 250 °C in rev-vdW-DF2. Only bare C atoms and chains become graphite, so any other fragments can jam the face, and delay that by over 100 K. Near or below the simulated amounts of NH* and N*, DFT's layers rebuild the face or react, so their saturation is unsure, and a real face may go on reacting.", "rev-vdW-DF2": 0.0, "r²SCAN+rVV10": 0.0, "optB88-vdW": 0.0, "RPBE": 0.0}, {"member": "MoI4", "note": "MoI3 leaves as fast as its vapour pressure in the model allows at 400 to 425 °C in rev-vdW-DF2; 425 to 525 °C in r²SCAN+rVV10; 425 to 450 °C in optB88-vdW. That rate is an upper bound, and the pressure can be several powers of ten off, so any etching, onset or end of growth there is unsure. In rev-vdW-DF2 MoI4's dose is over 10,000 times its vapour pressure at 50 to 75 °C, so it would probably just condense there. The model doesn't let it, so any growth there may be false. Near or below the simulated amounts of NH* and N*, DFT's layers rebuild the face or react, so their saturation is unsure, and a real face may go on reacting.", "rev-vdW-DF2": 0.0, "r²SCAN+rVV10": 0.0, "optB88-vdW": 0.0, "RPBE": 0.0}, {"member": "MoO2(acac)2", "note": "The precursor's carbon has no sink in the model's main runs, so any that stays shuts the face, and limits the growth by assumption. A lack of deposition by the precursor alone, or a window's upper end, is therefore no sign that it's stable. In the other limit, if its carbon can also become graphite with no barrier, which may be too easy, the precursor alone first goes on depositing at 625 °C in rev-vdW-DF2. Only bare C atoms and chains become graphite, so any other fragments can jam the face, and delay that by over 100 K. Near or below the simulated amounts of NH*, N* and O*, DFT's layers rebuild the face or react, so their saturation is unsure, and a real face may go on reacting.", "rev-vdW-DF2": 0.0, "r²SCAN+rVV10": 0.0, "optB88-vdW": 0.0, "RPBE": 0.0}, {"member": "MoO2Br2", "note": "Near or below the simulated amounts of NH*, N* and O*, DFT's layers rebuild the face or react, so their saturation is unsure, and a real face may go on reacting.", "rev-vdW-DF2": 0.0, "r²SCAN+rVV10": 0.0, "optB88-vdW": 0.0, "RPBE": 0.0}, {"member": "MoO2Cl2", "note": "Near or below the simulated amounts of NH*, N* and O*, DFT's layers rebuild the face or react, so their saturation is unsure, and a real face may go on reacting.", "rev-vdW-DF2": 0.0, "r²SCAN+rVV10": 0.0, "optB88-vdW": 0.0, "RPBE": 0.0}, {"member": "MoO2F2", "note": "Near or below the simulated amounts of NH*, N* and O*, DFT's layers rebuild the face or react, so their saturation is unsure, and a real face may go on reacting.", "rev-vdW-DF2": 0.0, "r²SCAN+rVV10": 0.0, "optB88-vdW": 0.0, "RPBE": 0.0}, {"member": "MoO2I2", "note": "In rev-vdW-DF2 MoO2I2's dose is over 10,000 times its vapour pressure at 50 to 75 °C, so it would probably just condense there. The model doesn't let it, so any growth there may be false. Near or below the simulated amounts of NH*, N* and O*, DFT's layers rebuild the face or react, so their saturation is unsure, and a real face may go on reacting.", "rev-vdW-DF2": 0.0, "r²SCAN+rVV10": 0.0, "optB88-vdW": 0.0, "RPBE": 0.0}, {"member": "MoOCl3", "note": "MoCl3 or MoCl4 or MoOCl2 leaves as fast as its vapour pressure in the model allows at 50 to 150 and 350 to 375 °C in optB88-vdW. That rate is an upper bound, and the pressure can be several powers of ten off, so any etching, onset or end of growth there is unsure. Growth counts as self-limited at 575 to 650 °C in rev-vdW-DF2, though it's unlimited at a lower temperature. Only thresholds tell the two apart, so it may still rise in step with the dose. Up to 400 °C the film is etched as MoO2Cl2 in only some functionals (325 °C in RPBE), so that may be their error. Up to 400 °C the film is etched as MoCl4 in only some functionals (350 to 400 °C in RPBE), so that may be their error. Near or below the simulated amounts of NH*, N* and O*, DFT's layers rebuild the face or react, so their saturation is unsure, and a real face may go on reacting.", "rev-vdW-DF2": 0.0, "r²SCAN+rVV10": 0.0, "optB88-vdW": 0.0, "RPBE": 0.0}, {"member": "MoOCl4", "note": "Near or below the simulated amounts of NH*, N* and O*, DFT's layers rebuild the face or react, so their saturation is unsure, and a real face may go on reacting.", "rev-vdW-DF2": 0.0, "r²SCAN+rVV10": 0.0, "optB88-vdW": 0.0, "RPBE": 0.0}, {"member": "MoOF4", "note": "At 325 °C in RPBE the cycles don't settle, but swing, and their mean is given. Such swings need the model's uniform layer, and may not be real. Up to 400 °C the film is etched as MoF4 in only some functionals (350 to 400 °C in RPBE), so that may be their error. Near or below the simulated amounts of NH*, N* and O*, DFT's layers rebuild the face or react, so their saturation is unsure, and a real face may go on reacting.", "rev-vdW-DF2": 0.0, "r²SCAN+rVV10": 0.0, "optB88-vdW": 0.0, "RPBE": 0.0}], "agreement": {"margin": 25.0, "all methods but RPBE": {"on_each_member's_sign": {"agree": 0, "disagree": 0, "too_close_to_tell": 32}, "on_each_pair's_order": {"agree": 0, "disagree": 0, "too_close_to_tell": 496}}, "all methods": {"on_each_member's_sign": {"agree": 0, "disagree": 0, "too_close_to_tell": 32}, "on_each_pair's_order": {"agree": 0, "disagree": 0, "too_close_to_tell": 496}}, "r²SCAN+rVV10 against rev-vdW-DF2": {"on_each_member's_sign": {"agree": 0, "disagree": 0, "too_close_to_tell": 32}, "on_each_pair's_order": {"agree": 0, "disagree": 0, "too_close_to_tell": 496}, "mean_difference": 0.0, "mean_absolute_difference_as_percent_of_the_mean_size": null, "mean_absolute_difference_in_changes_between_members_as_percent_of_their_mean_size": null}, "optB88-vdW against rev-vdW-DF2": {"on_each_member's_sign": {"agree": 0, "disagree": 0, "too_close_to_tell": 32}, "on_each_pair's_order": {"agree": 0, "disagree": 0, "too_close_to_tell": 496}, "mean_difference": 0.0, "mean_absolute_difference_as_percent_of_the_mean_size": null, "mean_absolute_difference_in_changes_between_members_as_percent_of_their_mean_size": null}, "RPBE against rev-vdW-DF2": {"on_each_member's_sign": {"agree": 0, "disagree": 0, "too_close_to_tell": 32}, "on_each_pair's_order": {"agree": 0, "disagree": 0, "too_close_to_tell": 496}, "mean_difference": 0.0, "mean_absolute_difference_as_percent_of_the_mean_size": null, "mean_absolute_difference_in_changes_between_members_as_percent_of_their_mean_size": null}}}]}